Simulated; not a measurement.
{"series": "Thermal ALD on Ru(0001) with O3", "what_changes": "the metal's precursor", "about": "These values are gathered from the members' own records, and the series may have further members that aren't given here. A pair of members is compared in the methods that have both. The methods disagree on it if two put it in opposite orders, each by more than any stated margin, and it's otherwise too close to tell if one is within that margin. Signs are counted likewise. A percentage is null where the mean size is within the margin. Agreement between methods doesn't show that they're right.", "quantities": [{"quantity": "the lowest temperature at which the film grows, limited or not, in K", "methods_and_checks": ["Our own mean-field simulations of thermal ALD on one face of the film, every 25 °C from 50 to 650 °C, with rate constants from plane-wave DFT: rev-vdW-DF2's structures and vibrations, and each functional's single points. The model has only the film's own surface and buries free carbon only where a quantity says so, so it can miss the decomposition that ends a real window. It assumes that by-products never return, so that an uphill cycle can run, that a dose of Si or B limits itself, and that just one layer of a compound film can react in a cycle, and mixes freely. It also assumes that H and a co-reactant's own species don't crowd the precursor's, though in DFT's layers they do. Many windows rest on that, so a note gives rev-vdW-DF2's value with shared crowding where it differs. Each cycle has its own list of steps, whose choice can change a carbon-bearing precursor's growth hundreds of times, and decide whether there is any. A full layer can jam, since a step's products need their whole size in it, which can give a false lack of growth. Growth can be very sensitive to those sizes: making one residue 7% smaller cut one cycle's a hundredfold, and giving fragments that differ only in H their own sizes, in place of one, moved some onsets by over 200 K, in several functionals alike. Growth counts as the film's where it's near its composition, the precursor doesn't go on depositing with its residues, and no one foreign solid stays favoured, with over one atom a nm² of its foreign elements on the face, through all the doses (in unlimited growth, the precursor's) of the last cycle, or of most of the last ones where they swing. One usually is after some dose, so a real film may be impure. Growth doesn't count as self-limited where a longer dose of the precursor, or of a co-reactant with Al or Zn, was found to raise the deposit steeply, to several layers. All four functionals put every checked deposition from a halide, a carbonyl or RuO4 too far uphill, by about half of its enthalpy's mean size, so a lack of growth, or etching, may be false even where they agree. This model missed our pass mark against published processes (70% of each outcome right, and temperatures within 50 K, better than guessing their median and 75% in order). So did an earlier version, whose cases guided its changes. It ran at its own doses, on flat faces, and is fitted to no case, but wasn't built blind to any. Growth counted, self-limited or not, at any temperature that the paper tried, unless one foreign solid stayed favoured. The figures are rev-vdW-DF2's. Its new cases are too few for a pass. Of 6 processes that grew the metal, it grew it in 3, but all of those are just old cases with one more dose. In 6 that grew an oxide or a nitride, it grew no metal, but nothing else either. For 7 precursors, its temperatures of decomposition were a mean 219 K from the published ones (42% of the absolute temperature; +162 K with its sign), or 120 K (23%; +40 K) if their carbon can become graphite, against 85 K for guessing their median. Many of the published ones are only upper bounds, and one is disputed. On the old cases, which are no test of the changes, it grew the metal in 19 of the 24 that did (RPBE in 4, and rev-vdW-DF2 in 2 if every adsorbate crowds every other), and wrongly in 3 of the 11 that didn't. It was off by 78 K (16%; +58 K) in 18 lowest reported temperatures of growth, against 47 K for guessing, and by 267 K (50%; +255 K) in 8 of decomposition, or 126 K (24%; +37 K) with graphite, against 86 K. Temperatures outside 50 to 650 °C count as those ends, and without graphite 9 of the 15 precursors didn't decompose below 650 °C. Most of the processes that grew the metal burn the ligands of Ru, Rh or Ir, and none confirms the model's growth from a chloride, or of a silicide or an aluminide. The model also missed our pass mark on published processes for Co, Cu, Ni, Pt, W and four nitrides, with no silicide or aluminide among them. They were listed beforehand, but the model was then changed after runs on closely related cycles, and a few weren't calculated. In rev-vdW-DF2 it grew the metal in 13 of 15 that did (7 if every adsorbate crowds every other, and 4 in RPBE), though two of those were only a Cu precursor's own decomposition. The count stayed at 13 until more of nitrogen's steps were added, which made it 14, but that came after these results had been seen, so the gain is no test. It grew the metal in just 2 of 12 more that had been set aside as poorer tests. It grew a conducting nitride in 2 of 10 that did, and only from 450 °C. Of 28 that gave an oxide, another nitride or nothing, it wrongly grew the conductor in 11 (4 with that crowding), and nothing in 14. With O₂ or O₃ as the only co-reactant, all 12 processes of Co, Cu, Ni and W really gave oxides, but it gave the metal in 7. It was off by a mean 122 K (23% of the absolute temperature; +89 K with its sign) in 11 lowest reported temperatures of growth, most of all on the nitrides, against 79 K for guessing their median. In 11 temperatures of decomposition, many only bounds and none on Cu or Ni, it was off by 264 K (51%; +264 K), or 135 K (26%; +84 K) with graphite, against 66 K. Those figures count as 650 °C the 2 that didn't grow below that, and the 7 that didn't decompose (1 with graphite)."], "members": [{"member": "Ru(C2H5)Cp(CO)2", "note": "With shared crowding, none. How much of it would form wasn't calculated. At 325 °C rev-vdW-DF2 favours solid C after Ru(C2H5)Cp(CO)2, by 0.87 eV an atom; and RuO2 after O3, by 0.78 eV an atom. The model keeps such atoms on top, for another dose to remove, so a real film may be less pure, or that solid. The precursor's carbon has no sink in the model's main runs, so any that stays shuts the face, and limits the growth by assumption. A lack of deposition by the precursor alone, or a window's upper end, is therefore no sign that it's stable. In the other limit, if its carbon can also become graphite with no barrier, which may be too easy, the precursor alone first goes on depositing at 375 °C in rev-vdW-DF2. Up to 400 °C the film is etched as RuO4 in only some functionals (375 to 400 °C in RPBE), so that may be their error.", "rev-vdW-DF2": 498.0}, {"member": "Ru(C6H6)(chd)", "note": "None up to 923 K in RPBE. With shared crowding, none. How much of it would form wasn't calculated. At 350 °C rev-vdW-DF2 favours solid C after Ru(C6H6)(chd), by 0.57 eV an atom; and RuO2 after O3, by 0.77 eV an atom. The model keeps such atoms on top, for another dose to remove, so a real film may be less pure, or that solid. Its outcome depends on steps whose tops weren't found. The precursor's carbon has no sink in the model's main runs, so any that stays shuts the face, and limits the growth by assumption. A lack of deposition by the precursor alone, or a window's upper end, is therefore no sign that it's stable. In the other limit, if its carbon can also become graphite with no barrier, which may be too easy, the precursor alone first goes on depositing at 50 °C in rev-vdW-DF2. Up to 400 °C the film is etched as RuO4 in only some functionals (350 to 400 °C in RPBE), so that may be their error.", "r²SCAN+rVV10": 598.0, "optB88-vdW": 598.0}, {"member": "Ru(C6H6)(tmm)", "note": "None up to 923 K in RPBE. With shared crowding, none. How much of it would form wasn't calculated. At 325 °C rev-vdW-DF2 favours solid C after Ru(C6H6)(tmm), by 0.70 eV an atom; and RuO2 after O3, by 0.78 eV an atom. The model keeps such atoms on top, for another dose to remove, so a real film may be less pure, or that solid. The precursor's carbon has no sink in the model's main runs, so any that stays shuts the face, and limits the growth by assumption. A lack of deposition by the precursor alone, or a window's upper end, is therefore no sign that it's stable. In the other limit, if its carbon can also become graphite with no barrier, which may be too easy, the precursor alone first goes on depositing at 275 °C in rev-vdW-DF2. Up to 400 °C the film is etched as RuO4 in only some functionals (350 to 400 °C in RPBE), so that may be their error.", "r²SCAN+rVV10": 623.0}, {"member": "Ru(CH2CHCH2)2(cod)", "note": "None up to 923 K in RPBE. With shared crowding, none. The cycles already deposit from 648 K in rev-vdW-DF2 (solid RuO2), 723 K in r²SCAN+rVV10 (solid RuO2) and 673 K in optB88-vdW (solid RuO2), and only the favouring of that solid keeps this from counting. How much of it would form wasn't calculated. At 400 °C rev-vdW-DF2 favours solid C after Ru(CH2CHCH2)2(cod), by 0.53 eV an atom; and RuO2 after O3, by 0.73 eV an atom. The model keeps such atoms on top, for another dose to remove, so a real film may be less pure, or that solid. The precursor's carbon has no sink in the model's main runs, so any that stays shuts the face, and limits the growth by assumption. A lack of deposition by the precursor alone, or a window's upper end, is therefore no sign that it's stable. In the other limit, if its carbon can also become graphite with no barrier, which may be too easy, the precursor alone first goes on depositing at 350 °C in rev-vdW-DF2. At 350 to 375 °C in rev-vdW-DF2; 400 °C in optB88-vdW the cycles don't settle, but swing, and their mean is given. Such swings need the model's uniform layer, and may not be real. Up to 400 °C the film is etched as RuO4 in only some functionals (350 to 400 °C in RPBE), so that may be their error.", "rev-vdW-DF2": 673.0, "r²SCAN+rVV10": 748.0, "optB88-vdW": 698.0}, {"member": "Ru(CH2CHCHCH2)(CO)3", "note": "With shared crowding, none. How much of it would form wasn't calculated. At 275 °C rev-vdW-DF2 favours solid C after Ru(CH2CHCHCH2)(CO)3, by 1.00 eV an atom; and RuO2 after O3, by 0.82 eV an atom. The model keeps such atoms on top, for another dose to remove, so a real film may be less pure, or that solid. As the precursor lands, a ligand already lets go of much of its hold on the metal, so its binding includes that, and its first barriers aren't those of the whole molecule. Whether a search finds such a form is partly chance, and can make similar precursors' binding differ by over 2 eV. The precursor's carbon has no sink in the model's main runs, so any that stays shuts the face, and limits the growth by assumption. A lack of deposition by the precursor alone, or a window's upper end, is therefore no sign that it's stable. In the other limit, if its carbon can also become graphite with no barrier, which may be too easy, the precursor alone first goes on depositing at 250 °C in rev-vdW-DF2.", "rev-vdW-DF2": 398.0, "r²SCAN+rVV10": 398.0, "optB88-vdW": 498.0, "RPBE": 473.0}, {"member": "Ru(CH2CHCHCH2)(PhEt)", "note": "With shared crowding, none. How much of it would form wasn't calculated. At 350 °C rev-vdW-DF2 favours solid C after Ru(CH2CHCHCH2)(PhEt), by 0.79 eV an atom; and RuO2 after O3, by 0.77 eV an atom. The model keeps such atoms on top, for another dose to remove, so a real film may be less pure, or that solid. As the precursor lands, a ligand already lets go of much of its hold on the metal, so its binding includes that, and its first barriers aren't those of the whole molecule. Whether a search finds such a form is partly chance, and can make similar precursors' binding differ by over 2 eV. The precursor's carbon has no sink in the model's main runs, so any that stays shuts the face, and limits the growth by assumption. A lack of deposition by the precursor alone, or a window's upper end, is therefore no sign that it's stable. In the other limit, if its carbon can also become graphite with no barrier, which may be too easy, the precursor alone first goes on depositing at 200 °C in rev-vdW-DF2.", "r²SCAN+rVV10": 623.0, "optB88-vdW": 623.0}, {"member": "Ru(CH3)Cp(CO)2", "note": "With shared crowding, none. The cycles already deposit from 498 K in r²SCAN+rVV10 (solid RuO2) and 498 K in optB88-vdW (solid RuO2), and only the favouring of that solid keeps this from counting. How much of it would form wasn't calculated. At 325 °C rev-vdW-DF2 favours solid C after Ru(CH3)Cp(CO)2, by 0.91 eV an atom; and RuO2 after O3, by 0.78 eV an atom. The model keeps such atoms on top, for another dose to remove, so a real film may be less pure, or that solid. The precursor's carbon has no sink in the model's main runs, so any that stays shuts the face, and limits the growth by assumption. A lack of deposition by the precursor alone, or a window's upper end, is therefore no sign that it's stable. In the other limit, if its carbon can also become graphite with no barrier, which may be too easy, the precursor alone first goes on depositing at 400 °C in rev-vdW-DF2. At 225 °C in optB88-vdW the cycles don't settle, but swing, and their mean is given. Such swings need the model's uniform layer, and may not be real. Up to 400 °C the film is etched as RuO4 in only some functionals (375 °C in RPBE), so that may be their error.", "rev-vdW-DF2": 498.0, "RPBE": 548.0}, {"member": "Ru(CO)5", "note": "Perhaps lower in rev-vdW-DF2, optB88-vdW and RPBE. With shared crowding, none. How much of it would form wasn't calculated. At 75 °C rev-vdW-DF2 favours solid RuO2 after O3, by 0.95 eV an atom. The model keeps such atoms on top, for another dose to remove, so a real film may be less pure, or that solid. The precursor's carbon has no sink in the model's main runs, so any that stays shuts the face, and limits the growth by assumption. A lack of deposition by the precursor alone, or a window's upper end, is therefore no sign that it's stable. In the other limit, if its carbon can also become graphite with no barrier, which may be too easy, the precursor alone first goes on depositing at 75 °C in rev-vdW-DF2."}, {"member": "Ru(EtCp)(dmpd)", "note": "None up to 923 K in RPBE. With shared crowding, 848 K. How much of it would form wasn't calculated. At 375 °C rev-vdW-DF2 favours solid C after Ru(EtCp)(dmpd), by 0.73 eV an atom; and RuO2 after O3, by 0.75 eV an atom. The model keeps such atoms on top, for another dose to remove, so a real film may be less pure, or that solid. The precursor's carbon has no sink in the model's main runs, so any that stays shuts the face, and limits the growth by assumption. A lack of deposition by the precursor alone, or a window's upper end, is therefore no sign that it's stable. In the other limit, if its carbon can also become graphite with no barrier, which may be too easy, the precursor alone first goes on depositing at 250 °C in rev-vdW-DF2. Up to 400 °C the film is etched as RuO4 in only some functionals (350 to 400 °C in RPBE), so that may be their error.", "rev-vdW-DF2": 598.0, "r²SCAN+rVV10": 648.0, "optB88-vdW": 598.0}, {"member": "Ru(EtCp)2", "note": "None up to 923 K in RPBE. With shared crowding, none. How much of it would form wasn't calculated. At 350 °C rev-vdW-DF2 favours solid C after Ru(EtCp)2, by 0.61 eV an atom; and RuO2 after O3, by 0.77 eV an atom. The model keeps such atoms on top, for another dose to remove, so a real film may be less pure, or that solid. The precursor's carbon has no sink in the model's main runs, so any that stays shuts the face, and limits the growth by assumption. A lack of deposition by the precursor alone, or a window's upper end, is therefore no sign that it's stable. In the other limit, if its carbon can also become graphite with no barrier, which may be too easy, the precursor alone first goes on depositing at 250 °C in rev-vdW-DF2. Up to 400 °C the film is etched as RuO4 in only some functionals (350 to 400 °C in RPBE), so that may be their error.", "r²SCAN+rVV10": 623.0, "optB88-vdW": 598.0}, {"member": "Ru(Me-amd)2(CO)2", "note": "None up to 923 K in RPBE. With shared crowding, none. How much of it would form wasn't calculated. At 325 °C rev-vdW-DF2 favours solid C after Ru(Me-amd)2(CO)2, by 1.00 eV an atom; and RuO2 after O3, by 0.78 eV an atom. The model keeps such atoms on top, for another dose to remove, so a real film may be less pure, or that solid. As the precursor lands, a ligand already lets go of much of its hold on the metal, so its binding includes that, and its first barriers aren't those of the whole molecule. Whether a search finds such a form is partly chance, and can make similar precursors' binding differ by over 2 eV. The precursor's carbon has no sink in the model's main runs, so any that stays shuts the face, and limits the growth by assumption. A lack of deposition by the precursor alone, or a window's upper end, is therefore no sign that it's stable. Up to 400 °C the film is etched as RuO4 in only some functionals (350 to 400 °C in RPBE), so that may be their error.", "rev-vdW-DF2": 498.0, "optB88-vdW": 498.0}, {"member": "Ru(MeCp)2", "note": "None up to 923 K in RPBE. With shared crowding, none. How much of it would form wasn't calculated. At 350 °C rev-vdW-DF2 favours solid C after Ru(MeCp)2, by 0.68 eV an atom; and RuO2 after O3, by 0.77 eV an atom. The model keeps such atoms on top, for another dose to remove, so a real film may be less pure, or that solid. The precursor's carbon has no sink in the model's main runs, so any that stays shuts the face, and limits the growth by assumption. A lack of deposition by the precursor alone, or a window's upper end, is therefore no sign that it's stable. In the other limit, if its carbon can also become graphite with no barrier, which may be too easy, the precursor alone first goes on depositing at 375 °C in rev-vdW-DF2. Up to 400 °C the film is etched as RuO4 in only some functionals (350 to 400 °C in RPBE), so that may be their error.", "r²SCAN+rVV10": 623.0, "optB88-vdW": 598.0}, {"member": "Ru(PF3)5", "note": "None up to 923 K in rev-vdW-DF2 and RPBE. How much of it would form wasn't calculated. Up to 400 °C the film is etched as RuO4 in only some functionals (350 to 400 °C in RPBE), so that may be their error.", "r²SCAN+rVV10": 598.0, "optB88-vdW": 623.0}, {"member": "Ru(PhEt)(chd)", "note": "None up to 923 K in RPBE. With shared crowding, none. How much of it would form wasn't calculated. At 350 °C rev-vdW-DF2 favours solid C after Ru(PhEt)(chd), by 0.70 eV an atom; and RuO2 after O3, by 0.77 eV an atom. The model keeps such atoms on top, for another dose to remove, so a real film may be less pure, or that solid. The precursor's carbon has no sink in the model's main runs, so any that stays shuts the face, and limits the growth by assumption. A lack of deposition by the precursor alone, or a window's upper end, is therefore no sign that it's stable. In the other limit, if its carbon can also become graphite with no barrier, which may be too easy, the precursor alone first goes on depositing at 225 °C in rev-vdW-DF2. At 225 °C in rev-vdW-DF2 the cycles don't settle, but swing, and their mean is given. Such swings need the model's uniform layer, and may not be real. Up to 400 °C the film is etched as RuO4 in only some functionals (350 to 400 °C in RPBE), so that may be their error.", "r²SCAN+rVV10": 648.0, "optB88-vdW": 623.0}, {"member": "Ru(acac)2(CO)2", "note": "None up to 923 K in RPBE. With shared crowding, none. The cycles already deposit from 398 K in r²SCAN+rVV10 (solid RuO2), and only the favouring of that solid keeps this from counting. How much of it would form wasn't calculated. At 250 °C rev-vdW-DF2 favours solid C after Ru(acac)2(CO)2, by 0.85 eV an atom; and RuO2 after O3, by 0.84 eV an atom. The model keeps such atoms on top, for another dose to remove, so a real film may be less pure, or that solid. The precursor's carbon has no sink in the model's main runs, so any that stays shuts the face, and limits the growth by assumption. A lack of deposition by the precursor alone, or a window's upper end, is therefore no sign that it's stable. Up to 400 °C the film is etched as RuO4 in only some functionals (350 to 400 °C in RPBE), so that may be their error.", "r²SCAN+rVV10": 423.0, "optB88-vdW": 423.0}, {"member": "Ru(acac)3", "note": "None up to 923 K in RPBE. With shared crowding, none. How much of it would form wasn't calculated. At 300 °C rev-vdW-DF2 favours solid C after Ru(acac)3, by 0.80 eV an atom; and RuO2 after O3, by 0.80 eV an atom. The model keeps such atoms on top, for another dose to remove, so a real film may be less pure, or that solid. The precursor's carbon has no sink in the model's main runs, so any that stays shuts the face, and limits the growth by assumption. A lack of deposition by the precursor alone, or a window's upper end, is therefore no sign that it's stable. Up to 400 °C the film is etched as RuO4 in only some functionals (350 to 400 °C in RPBE), so that may be their error.", "r²SCAN+rVV10": 473.0, "optB88-vdW": 473.0}, {"member": "Ru(chd)(CO)3", "note": "Perhaps lower in rev-vdW-DF2. With shared crowding, none. How much of it would form wasn't calculated. At 75 °C rev-vdW-DF2 favours solid RuO2 after O3, by 0.95 eV an atom. The model keeps such atoms on top, for another dose to remove, so a real film may be less pure, or that solid. The precursor's carbon has no sink in the model's main runs, so any that stays shuts the face, and limits the growth by assumption. A lack of deposition by the precursor alone, or a window's upper end, is therefore no sign that it's stable.", "r²SCAN+rVV10": 398.0, "optB88-vdW": 348.0}, {"member": "Ru(cod)(CO)3", "note": "With shared crowding, none. The cycles already deposit from 623 K in rev-vdW-DF2 (solid C), 598 K in r²SCAN+rVV10 (solid C) and 648 K in optB88-vdW (solid C), and only the favouring of that solid keeps this from counting. How much of it would form wasn't calculated. At 400 °C rev-vdW-DF2 favours solid C after Ru(cod)(CO)3, by 1.14 eV an atom; and RuO2 after O3, by 0.73 eV an atom. The model keeps such atoms on top, for another dose to remove, so a real film may be less pure, or that solid. The precursor's carbon has no sink in the model's main runs, so any that stays shuts the face, and limits the growth by assumption. A lack of deposition by the precursor alone, or a window's upper end, is therefore no sign that it's stable. In the other limit, if its carbon can also become graphite with no barrier, which may be too easy, the precursor alone first goes on depositing at 325 °C in rev-vdW-DF2. At 325 to 375 °C in rev-vdW-DF2; 325 °C in r²SCAN+rVV10; 350 to 400 °C in optB88-vdW; 375 to 400 °C in RPBE the cycles don't settle, but swing, and their mean is given. Such swings need the model's uniform layer, and may not be real. Up to 400 °C the film is etched as RuO4 in only some functionals (350 to 400 °C in RPBE), so that may be their error.", "rev-vdW-DF2": 673.0, "r²SCAN+rVV10": 623.0, "optB88-vdW": 673.0, "RPBE": 698.0}, {"member": "Ru(cymene)(chd)", "note": "None up to 923 K in RPBE. With shared crowding, none. How much of it would form wasn't calculated. At 350 °C rev-vdW-DF2 favours solid C after Ru(cymene)(chd), by 0.65 eV an atom; and RuO2 after O3, by 0.77 eV an atom. The model keeps such atoms on top, for another dose to remove, so a real film may be less pure, or that solid. The precursor's carbon has no sink in the model's main runs, so any that stays shuts the face, and limits the growth by assumption. A lack of deposition by the precursor alone, or a window's upper end, is therefore no sign that it's stable. In the other limit, if its carbon can also become graphite with no barrier, which may be too easy, the precursor alone first goes on depositing at 250 °C in rev-vdW-DF2. Up to 400 °C the film is etched as RuO4 in only some functionals (350 to 400 °C in RPBE), so that may be their error.", "r²SCAN+rVV10": 623.0, "optB88-vdW": 623.0}, {"member": "Ru(cymene)(tmm)", "note": "None up to 923 K in RPBE. With shared crowding, none. How much of it would form wasn't calculated. At 350 °C rev-vdW-DF2 favours solid C after Ru(cymene)(tmm), by 0.78 eV an atom; and RuO2 after O3, by 0.77 eV an atom. The model keeps such atoms on top, for another dose to remove, so a real film may be less pure, or that solid. The precursor's carbon has no sink in the model's main runs, so any that stays shuts the face, and limits the growth by assumption. A lack of deposition by the precursor alone, or a window's upper end, is therefore no sign that it's stable. In the other limit, if its carbon can also become graphite with no barrier, which may be too easy, the precursor alone first goes on depositing at 250 °C in rev-vdW-DF2. Up to 400 °C the film is etched as RuO4 in only some functionals (350 to 400 °C in RPBE), so that may be their error.", "r²SCAN+rVV10": 623.0}, {"member": "Ru(dmbd)(CO)3", "note": "With shared crowding, none. The cycles already deposit from 473 K in optB88-vdW (solid RuO2), and only the favouring of that solid keeps this from counting. How much of it would form wasn't calculated. At 325 °C rev-vdW-DF2 favours solid C after Ru(dmbd)(CO)3, by 1.00 eV an atom; and RuO2 after O3, by 0.78 eV an atom. The model keeps such atoms on top, for another dose to remove, so a real film may be less pure, or that solid. The precursor's carbon has no sink in the model's main runs, so any that stays shuts the face, and limits the growth by assumption. A lack of deposition by the precursor alone, or a window's upper end, is therefore no sign that it's stable. In the other limit, if its carbon can also become graphite with no barrier, which may be too easy, the precursor alone first goes on depositing at 275 °C in rev-vdW-DF2. At 250 °C in rev-vdW-DF2 the cycles don't settle, but swing, and their mean is given. Such swings need the model's uniform layer, and may not be real.", "r²SCAN+rVV10": 473.0, "optB88-vdW": 498.0, "RPBE": 473.0}, {"member": "Ru(dmpd)2", "note": "None up to 923 K in RPBE. With shared crowding, none. How much of it would form wasn't calculated. At 350 °C rev-vdW-DF2 favours solid C after Ru(dmpd)2, by 0.81 eV an atom; and RuO2 after O3, by 0.77 eV an atom. The model keeps such atoms on top, for another dose to remove, so a real film may be less pure, or that solid. The precursor's carbon has no sink in the model's main runs, so any that stays shuts the face, and limits the growth by assumption. A lack of deposition by the precursor alone, or a window's upper end, is therefore no sign that it's stable. In the other limit, if its carbon can also become graphite with no barrier, which may be too easy, the precursor alone first goes on depositing at 200 °C in rev-vdW-DF2. Up to 400 °C the film is etched as RuO4 in only some functionals (350 to 400 °C in RPBE), so that may be their error.", "rev-vdW-DF2": 548.0, "r²SCAN+rVV10": 598.0}, {"member": "Ru(hfac)2(CO)2", "note": "None up to 923 K in rev-vdW-DF2, r²SCAN+rVV10, optB88-vdW and RPBE. The precursor's carbon has no sink in the model's main runs, so any that stays shuts the face, and limits the growth by assumption. A lack of deposition by the precursor alone, or a window's upper end, is therefore no sign that it's stable. In the other limit, if its carbon can also become graphite with no barrier, which may be too easy, the precursor alone still stops up to 650 °C in rev-vdW-DF2. Other residues, or fragments that don't reach bare C, can still shut the face, so that is no sign of stability either. Up to 400 °C the film is etched as RuO4 in only some functionals (350 to 400 °C in RPBE), so that may be their error."}, {"member": "Ru(tmm)(CO)3", "note": "With shared crowding, none. At 250 °C rev-vdW-DF2 favours solid C after Ru(tmm)(CO)3, by 1.01 eV an atom; and RuO2 after O3, by 0.84 eV an atom. The model keeps such atoms on top, for another dose to remove, so a real film may be less pure, or that solid. The precursor's carbon has no sink in the model's main runs, so any that stays shuts the face, and limits the growth by assumption. A lack of deposition by the precursor alone, or a window's upper end, is therefore no sign that it's stable. In the other limit, if its carbon can also become graphite with no barrier, which may be too easy, the precursor alone first goes on depositing at 300 °C in rev-vdW-DF2.", "r²SCAN+rVV10": 423.0, "RPBE": 398.0}, {"member": "Ru3(CO)12", "note": "Perhaps lower in rev-vdW-DF2 and RPBE. With shared crowding, none. How much of it would form wasn't calculated. At 75 °C rev-vdW-DF2 favours solid RuO2 after O3, by 0.95 eV an atom. The model keeps such atoms on top, for another dose to remove, so a real film may be less pure, or that solid. The precursor's carbon has no sink in the model's main runs, so any that stays shuts the face, and limits the growth by assumption. A lack of deposition by the precursor alone, or a window's upper end, is therefore no sign that it's stable.", "optB88-vdW": 348.0}, {"member": "RuCp2", "note": "None up to 923 K in RPBE. With shared crowding, none. The cycles already deposit from 548 K in rev-vdW-DF2 (solid RuO2), 548 K in r²SCAN+rVV10 (solid RuO2) and 498 K in optB88-vdW (solid RuO2), and only the favouring of that solid keeps this from counting. How much of it would form wasn't calculated. At 375 °C rev-vdW-DF2 favours solid C after RuCp2, by 0.77 eV an atom; and RuO2 after O3, by 0.75 eV an atom. The model keeps such atoms on top, for another dose to remove, so a real film may be less pure, or that solid. The precursor's carbon has no sink in the model's main runs, so any that stays shuts the face, and limits the growth by assumption. A lack of deposition by the precursor alone, or a window's upper end, is therefore no sign that it's stable. In the other limit, if its carbon can also become graphite with no barrier, which may be too easy, the precursor alone first goes on depositing at 375 °C in rev-vdW-DF2. At 225 °C in optB88-vdW the cycles don't settle, but swing, and their mean is given. Such swings need the model's uniform layer, and may not be real. Up to 400 °C the film is etched as RuO4 in only some functionals (350 to 400 °C in RPBE), so that may be their error.", "rev-vdW-DF2": 598.0, "r²SCAN+rVV10": 623.0, "optB88-vdW": 648.0}, {"member": "RuH2(PF3)4", "note": "None up to 923 K in rev-vdW-DF2 and RPBE. Perhaps lower in r²SCAN+rVV10. How much of it would form wasn't calculated. Only thresholds tell the two apart, so it may still rise in step with the dose. Up to 400 °C the film is etched as RuO4 in only some functionals (350 to 400 °C in RPBE), so that may be their error.", "optB88-vdW": 423.0}, {"member": "[RuCl2(CO)3]2", "note": "None up to 923 K in r²SCAN+rVV10. The cycles already deposit from 898 K in r²SCAN+rVV10 (solid RuO2) and 798 K in optB88-vdW (solid RuO2), and only the favouring of that solid keeps this from counting. How much of it would form wasn't calculated. The precursor's carbon has no sink in the model's main runs, so any that stays shuts the face, and limits the growth by assumption. A lack of deposition by the precursor alone, or a window's upper end, is therefore no sign that it's stable. In the other limit, if its carbon can also become graphite with no barrier, which may be too easy, the precursor alone first goes on depositing at 300 °C in rev-vdW-DF2. RuCl3 (which is assumed to be as volatile as RuI3) leaves as fast as its vapour pressure in the model allows at 425 to 475 °C in rev-vdW-DF2; 375 to 550 °C in r²SCAN+rVV10; 425 to 525 °C in optB88-vdW. That rate is an upper bound, and the pressure can be several powers of ten off, so any etching, onset or end of growth there is unsure. Up to 400 °C the film is etched as RuO4 in only some functionals (350 to 400 °C in RPBE), so that may be their error.", "rev-vdW-DF2": 823.0, "optB88-vdW": 823.0, "RPBE": 748.0}]}, {"quantity": "the lowest temperature at which the precursor by itself goes on depositing its metal, or a carbide, nitride, oxide or phosphide of it, in K", "methods_and_checks": ["Our own mean-field simulations of thermal ALD on one face of the film, every 25 °C from 50 to 650 °C, with rate constants from plane-wave DFT: rev-vdW-DF2's structures and vibrations, and each functional's single points. The model has only the film's own surface and buries free carbon only where a quantity says so, so it can miss the decomposition that ends a real window. It assumes that by-products never return, so that an uphill cycle can run, that a dose of Si or B limits itself, and that just one layer of a compound film can react in a cycle, and mixes freely. It also assumes that H and a co-reactant's own species don't crowd the precursor's, though in DFT's layers they do. Many windows rest on that, so a note gives rev-vdW-DF2's value with shared crowding where it differs. Each cycle has its own list of steps, whose choice can change a carbon-bearing precursor's growth hundreds of times, and decide whether there is any. A full layer can jam, since a step's products need their whole size in it, which can give a false lack of growth. Growth can be very sensitive to those sizes: making one residue 7% smaller cut one cycle's a hundredfold, and giving fragments that differ only in H their own sizes, in place of one, moved some onsets by over 200 K, in several functionals alike. Growth counts as the film's where it's near its composition, the precursor doesn't go on depositing with its residues, and no one foreign solid stays favoured, with over one atom a nm² of its foreign elements on the face, through all the doses (in unlimited growth, the precursor's) of the last cycle, or of most of the last ones where they swing. One usually is after some dose, so a real film may be impure. Growth doesn't count as self-limited where a longer dose of the precursor, or of a co-reactant with Al or Zn, was found to raise the deposit steeply, to several layers. All four functionals put every checked deposition from a halide, a carbonyl or RuO4 too far uphill, by about half of its enthalpy's mean size, so a lack of growth, or etching, may be false even where they agree. This model missed our pass mark against published processes (70% of each outcome right, and temperatures within 50 K, better than guessing their median and 75% in order). So did an earlier version, whose cases guided its changes. It ran at its own doses, on flat faces, and is fitted to no case, but wasn't built blind to any. Growth counted, self-limited or not, at any temperature that the paper tried, unless one foreign solid stayed favoured. The figures are rev-vdW-DF2's. Its new cases are too few for a pass. Of 6 processes that grew the metal, it grew it in 3, but all of those are just old cases with one more dose. In 6 that grew an oxide or a nitride, it grew no metal, but nothing else either. For 7 precursors, its temperatures of decomposition were a mean 219 K from the published ones (42% of the absolute temperature; +162 K with its sign), or 120 K (23%; +40 K) if their carbon can become graphite, against 85 K for guessing their median. Many of the published ones are only upper bounds, and one is disputed. On the old cases, which are no test of the changes, it grew the metal in 19 of the 24 that did (RPBE in 4, and rev-vdW-DF2 in 2 if every adsorbate crowds every other), and wrongly in 3 of the 11 that didn't. It was off by 78 K (16%; +58 K) in 18 lowest reported temperatures of growth, against 47 K for guessing, and by 267 K (50%; +255 K) in 8 of decomposition, or 126 K (24%; +37 K) with graphite, against 86 K. Temperatures outside 50 to 650 °C count as those ends, and without graphite 9 of the 15 precursors didn't decompose below 650 °C. Most of the processes that grew the metal burn the ligands of Ru, Rh or Ir, and none confirms the model's growth from a chloride, or of a silicide or an aluminide. The model also missed our pass mark on published processes for Co, Cu, Ni, Pt, W and four nitrides, with no silicide or aluminide among them. They were listed beforehand, but the model was then changed after runs on closely related cycles, and a few weren't calculated. In rev-vdW-DF2 it grew the metal in 13 of 15 that did (7 if every adsorbate crowds every other, and 4 in RPBE), though two of those were only a Cu precursor's own decomposition. The count stayed at 13 until more of nitrogen's steps were added, which made it 14, but that came after these results had been seen, so the gain is no test. It grew the metal in just 2 of 12 more that had been set aside as poorer tests. It grew a conducting nitride in 2 of 10 that did, and only from 450 °C. Of 28 that gave an oxide, another nitride or nothing, it wrongly grew the conductor in 11 (4 with that crowding), and nothing in 14. With O₂ or O₃ as the only co-reactant, all 12 processes of Co, Cu, Ni and W really gave oxides, but it gave the metal in 7. It was off by a mean 122 K (23% of the absolute temperature; +89 K with its sign) in 11 lowest reported temperatures of growth, most of all on the nitrides, against 79 K for guessing their median. In 11 temperatures of decomposition, many only bounds and none on Cu or Ni, it was off by 264 K (51%; +264 K), or 135 K (26%; +84 K) with graphite, against 66 K. Those figures count as 650 °C the 2 that didn't grow below that, and the 7 that didn't decompose (1 with graphite)."], "members": [{"member": "Ru(C2H5)Cp(CO)2", "note": "No temperature can be given in rev-vdW-DF2, r²SCAN+rVV10, optB88-vdW and RPBE. The precursor's carbon has no sink in the model's main runs, so any that stays shuts the face, and limits the growth by assumption. A lack of deposition by the precursor alone, or a window's upper end, is therefore no sign that it's stable. In the other limit, if its carbon can also become graphite with no barrier, which may be too easy, the precursor alone first goes on depositing at 375 °C in rev-vdW-DF2."}, {"member": "Ru(C6H6)(chd)", "note": "No temperature can be given in RPBE. Perhaps lower in rev-vdW-DF2, r²SCAN+rVV10 and optB88-vdW. Its outcome depends on steps whose tops weren't found. The precursor's carbon has no sink in the model's main runs, so any that stays shuts the face, and limits the growth by assumption. A lack of deposition by the precursor alone, or a window's upper end, is therefore no sign that it's stable. In the other limit, if its carbon can also become graphite with no barrier, which may be too easy, the precursor alone first goes on depositing at 50 °C in rev-vdW-DF2."}, {"member": "Ru(C6H6)(tmm)", "note": "No temperature can be given in rev-vdW-DF2, r²SCAN+rVV10, optB88-vdW and RPBE. The precursor's carbon has no sink in the model's main runs, so any that stays shuts the face, and limits the growth by assumption. A lack of deposition by the precursor alone, or a window's upper end, is therefore no sign that it's stable. In the other limit, if its carbon can also become graphite with no barrier, which may be too easy, the precursor alone first goes on depositing at 275 °C in rev-vdW-DF2."}, {"member": "Ru(CH2CHCH2)2(cod)", "note": "No temperature can be given in rev-vdW-DF2, r²SCAN+rVV10, optB88-vdW and RPBE. The precursor's carbon has no sink in the model's main runs, so any that stays shuts the face, and limits the growth by assumption. A lack of deposition by the precursor alone, or a window's upper end, is therefore no sign that it's stable. In the other limit, if its carbon can also become graphite with no barrier, which may be too easy, the precursor alone first goes on depositing at 350 °C in rev-vdW-DF2."}, {"member": "Ru(CH2CHCHCH2)(CO)3", "note": "No temperature can be given in r²SCAN+rVV10 and RPBE. With shared crowding, 873 K. As the precursor lands, a ligand already lets go of much of its hold on the metal, so its binding includes that, and its first barriers aren't those of the whole molecule. Whether a search finds such a form is partly chance, and can make similar precursors' binding differ by over 2 eV. The precursor's carbon has no sink in the model's main runs, so any that stays shuts the face, and limits the growth by assumption. A lack of deposition by the precursor alone, or a window's upper end, is therefore no sign that it's stable. In the other limit, if its carbon can also become graphite with no barrier, which may be too easy, the precursor alone first goes on depositing at 250 °C in rev-vdW-DF2.", "rev-vdW-DF2": 898.0, "optB88-vdW": 848.0}, {"member": "Ru(CH2CHCHCH2)(PhEt)", "note": "No temperature can be given in rev-vdW-DF2, r²SCAN+rVV10, optB88-vdW and RPBE. As the precursor lands, a ligand already lets go of much of its hold on the metal, so its binding includes that, and its first barriers aren't those of the whole molecule. Whether a search finds such a form is partly chance, and can make similar precursors' binding differ by over 2 eV. The precursor's carbon has no sink in the model's main runs, so any that stays shuts the face, and limits the growth by assumption. A lack of deposition by the precursor alone, or a window's upper end, is therefore no sign that it's stable. In the other limit, if its carbon can also become graphite with no barrier, which may be too easy, the precursor alone first goes on depositing at 200 °C in rev-vdW-DF2."}, {"member": "Ru(CH3)Cp(CO)2", "note": "No temperature can be given in rev-vdW-DF2, r²SCAN+rVV10, optB88-vdW and RPBE. The precursor's carbon has no sink in the model's main runs, so any that stays shuts the face, and limits the growth by assumption. A lack of deposition by the precursor alone, or a window's upper end, is therefore no sign that it's stable. In the other limit, if its carbon can also become graphite with no barrier, which may be too easy, the precursor alone first goes on depositing at 400 °C in rev-vdW-DF2."}, {"member": "Ru(CO)5", "note": "Perhaps lower in optB88-vdW and RPBE. The precursor's carbon has no sink in the model's main runs, so any that stays shuts the face, and limits the growth by assumption. A lack of deposition by the precursor alone, or a window's upper end, is therefore no sign that it's stable. In the other limit, if its carbon can also become graphite with no barrier, which may be too easy, the precursor alone first goes on depositing at 75 °C in rev-vdW-DF2.", "rev-vdW-DF2": 348.0, "r²SCAN+rVV10": 398.0}, {"member": "Ru(EtCp)(dmpd)", "note": "No temperature can be given in rev-vdW-DF2, r²SCAN+rVV10, optB88-vdW and RPBE. The precursor's carbon has no sink in the model's main runs, so any that stays shuts the face, and limits the growth by assumption. A lack of deposition by the precursor alone, or a window's upper end, is therefore no sign that it's stable. In the other limit, if its carbon can also become graphite with no barrier, which may be too easy, the precursor alone first goes on depositing at 250 °C in rev-vdW-DF2."}, {"member": "Ru(EtCp)2", "note": "No temperature can be given in rev-vdW-DF2, r²SCAN+rVV10, optB88-vdW and RPBE. The precursor's carbon has no sink in the model's main runs, so any that stays shuts the face, and limits the growth by assumption. A lack of deposition by the precursor alone, or a window's upper end, is therefore no sign that it's stable. In the other limit, if its carbon can also become graphite with no barrier, which may be too easy, the precursor alone first goes on depositing at 250 °C in rev-vdW-DF2."}, {"member": "Ru(Me-amd)2(CO)2", "note": "No temperature can be given in rev-vdW-DF2, r²SCAN+rVV10, optB88-vdW and RPBE. As the precursor lands, a ligand already lets go of much of its hold on the metal, so its binding includes that, and its first barriers aren't those of the whole molecule. Whether a search finds such a form is partly chance, and can make similar precursors' binding differ by over 2 eV. The precursor's carbon has no sink in the model's main runs, so any that stays shuts the face, and limits the growth by assumption. A lack of deposition by the precursor alone, or a window's upper end, is therefore no sign that it's stable."}, {"member": "Ru(MeCp)2", "note": "No temperature can be given in rev-vdW-DF2, r²SCAN+rVV10, optB88-vdW and RPBE. The precursor's carbon has no sink in the model's main runs, so any that stays shuts the face, and limits the growth by assumption. A lack of deposition by the precursor alone, or a window's upper end, is therefore no sign that it's stable. In the other limit, if its carbon can also become graphite with no barrier, which may be too easy, the precursor alone first goes on depositing at 375 °C in rev-vdW-DF2."}, {"member": "Ru(PF3)5", "note": "None up to 923 K in rev-vdW-DF2 and RPBE.", "r²SCAN+rVV10": 748.0, "optB88-vdW": 648.0}, {"member": "Ru(PhEt)(chd)", "note": "No temperature can be given in rev-vdW-DF2, r²SCAN+rVV10 and RPBE. The precursor's carbon has no sink in the model's main runs, so any that stays shuts the face, and limits the growth by assumption. A lack of deposition by the precursor alone, or a window's upper end, is therefore no sign that it's stable. In the other limit, if its carbon can also become graphite with no barrier, which may be too easy, the precursor alone first goes on depositing at 225 °C in rev-vdW-DF2.", "optB88-vdW": 773.0}, {"member": "Ru(acac)2(CO)2", "note": "No temperature can be given in rev-vdW-DF2, r²SCAN+rVV10, optB88-vdW and RPBE. The precursor's carbon has no sink in the model's main runs, so any that stays shuts the face, and limits the growth by assumption. A lack of deposition by the precursor alone, or a window's upper end, is therefore no sign that it's stable."}, {"member": "Ru(acac)3", "note": "No temperature can be given in rev-vdW-DF2, r²SCAN+rVV10, optB88-vdW and RPBE. The precursor's carbon has no sink in the model's main runs, so any that stays shuts the face, and limits the growth by assumption. A lack of deposition by the precursor alone, or a window's upper end, is therefore no sign that it's stable."}, {"member": "Ru(chd)(CO)3", "note": "The precursor's carbon has no sink in the model's main runs, so any that stays shuts the face, and limits the growth by assumption. A lack of deposition by the precursor alone, or a window's upper end, is therefore no sign that it's stable.", "optB88-vdW": 348.0}, {"member": "Ru(cod)(CO)3", "note": "No temperature can be given in rev-vdW-DF2, r²SCAN+rVV10 and RPBE. The precursor's carbon has no sink in the model's main runs, so any that stays shuts the face, and limits the growth by assumption. A lack of deposition by the precursor alone, or a window's upper end, is therefore no sign that it's stable. In the other limit, if its carbon can also become graphite with no barrier, which may be too easy, the precursor alone first goes on depositing at 325 °C in rev-vdW-DF2.", "optB88-vdW": 923.0}, {"member": "Ru(cymene)(chd)", "note": "No temperature can be given in rev-vdW-DF2, r²SCAN+rVV10, optB88-vdW and RPBE. The precursor's carbon has no sink in the model's main runs, so any that stays shuts the face, and limits the growth by assumption. A lack of deposition by the precursor alone, or a window's upper end, is therefore no sign that it's stable. In the other limit, if its carbon can also become graphite with no barrier, which may be too easy, the precursor alone first goes on depositing at 250 °C in rev-vdW-DF2."}, {"member": "Ru(cymene)(tmm)", "note": "No temperature can be given in rev-vdW-DF2, r²SCAN+rVV10, optB88-vdW and RPBE. The precursor's carbon has no sink in the model's main runs, so any that stays shuts the face, and limits the growth by assumption. A lack of deposition by the precursor alone, or a window's upper end, is therefore no sign that it's stable. In the other limit, if its carbon can also become graphite with no barrier, which may be too easy, the precursor alone first goes on depositing at 250 °C in rev-vdW-DF2."}, {"member": "Ru(dmbd)(CO)3", "note": "No temperature can be given in RPBE. With shared crowding, 673 K. The precursor's carbon has no sink in the model's main runs, so any that stays shuts the face, and limits the growth by assumption. A lack of deposition by the precursor alone, or a window's upper end, is therefore no sign that it's stable. In the other limit, if its carbon can also become graphite with no barrier, which may be too easy, the precursor alone first goes on depositing at 275 °C in rev-vdW-DF2.", "rev-vdW-DF2": 698.0, "r²SCAN+rVV10": 723.0, "optB88-vdW": 673.0}, {"member": "Ru(dmpd)2", "note": "No temperature can be given in rev-vdW-DF2, r²SCAN+rVV10, optB88-vdW and RPBE. The precursor's carbon has no sink in the model's main runs, so any that stays shuts the face, and limits the growth by assumption. A lack of deposition by the precursor alone, or a window's upper end, is therefore no sign that it's stable. In the other limit, if its carbon can also become graphite with no barrier, which may be too easy, the precursor alone first goes on depositing at 200 °C in rev-vdW-DF2."}, {"member": "Ru(hfac)2(CO)2", "note": "No temperature can be given in rev-vdW-DF2, r²SCAN+rVV10, optB88-vdW and RPBE. The precursor's carbon has no sink in the model's main runs, so any that stays shuts the face, and limits the growth by assumption. A lack of deposition by the precursor alone, or a window's upper end, is therefore no sign that it's stable. In the other limit, if its carbon can also become graphite with no barrier, which may be too easy, the precursor alone still stops up to 650 °C in rev-vdW-DF2. Other residues, or fragments that don't reach bare C, can still shut the face, so that is no sign of stability either."}, {"member": "Ru(tmm)(CO)3", "note": "No temperature can be given in RPBE. With shared crowding, 598 K. The precursor's carbon has no sink in the model's main runs, so any that stays shuts the face, and limits the growth by assumption. A lack of deposition by the precursor alone, or a window's upper end, is therefore no sign that it's stable. In the other limit, if its carbon can also become graphite with no barrier, which may be too easy, the precursor alone first goes on depositing at 300 °C in rev-vdW-DF2.", "rev-vdW-DF2": 623.0, "r²SCAN+rVV10": 648.0, "optB88-vdW": 598.0}, {"member": "Ru3(CO)12", "note": "Perhaps lower in RPBE. The precursor's carbon has no sink in the model's main runs, so any that stays shuts the face, and limits the growth by assumption. A lack of deposition by the precursor alone, or a window's upper end, is therefore no sign that it's stable.", "r²SCAN+rVV10": 398.0, "optB88-vdW": 348.0}, {"member": "RuCp2", "note": "No temperature can be given in rev-vdW-DF2, r²SCAN+rVV10, optB88-vdW and RPBE. The precursor's carbon has no sink in the model's main runs, so any that stays shuts the face, and limits the growth by assumption. A lack of deposition by the precursor alone, or a window's upper end, is therefore no sign that it's stable. In the other limit, if its carbon can also become graphite with no barrier, which may be too easy, the precursor alone first goes on depositing at 375 °C in rev-vdW-DF2."}, {"member": "RuH2(PF3)4", "note": "None up to 923 K in RPBE. Perhaps lower in rev-vdW-DF2, r²SCAN+rVV10 and optB88-vdW."}, {"member": "[RuCl2(CO)3]2", "note": "The precursor's carbon has no sink in the model's main runs, so any that stays shuts the face, and limits the growth by assumption. A lack of deposition by the precursor alone, or a window's upper end, is therefore no sign that it's stable. In the other limit, if its carbon can also become graphite with no barrier, which may be too easy, the precursor alone first goes on depositing at 300 °C in rev-vdW-DF2. RuCl3 (which is assumed to be as volatile as RuI3) leaves as fast as its vapour pressure in the model allows at 425 to 475 °C in rev-vdW-DF2; 375 to 550 °C in r²SCAN+rVV10; 425 to 525 °C in optB88-vdW. That rate is an upper bound, and the pressure can be several powers of ten off, so any etching, onset or end of growth there is unsure.", "r²SCAN+rVV10": 623.0, "optB88-vdW": 598.0, "RPBE": 623.0}]}, {"quantity": "the lowest temperature at which one dose of the precursor by itself leaves a C atom a nm² in broken ligands, in K", "methods_and_checks": ["Our own mean-field simulations of thermal ALD on one face of the film, every 25 °C from 50 to 650 °C, with rate constants from plane-wave DFT: rev-vdW-DF2's structures and vibrations, and each functional's single points. The model has only the film's own surface and buries free carbon only where a quantity says so, so it can miss the decomposition that ends a real window. It assumes that by-products never return, so that an uphill cycle can run, that a dose of Si or B limits itself, and that just one layer of a compound film can react in a cycle, and mixes freely. It also assumes that H and a co-reactant's own species don't crowd the precursor's, though in DFT's layers they do. Many windows rest on that, so a note gives rev-vdW-DF2's value with shared crowding where it differs. Each cycle has its own list of steps, whose choice can change a carbon-bearing precursor's growth hundreds of times, and decide whether there is any. A full layer can jam, since a step's products need their whole size in it, which can give a false lack of growth. Growth can be very sensitive to those sizes: making one residue 7% smaller cut one cycle's a hundredfold, and giving fragments that differ only in H their own sizes, in place of one, moved some onsets by over 200 K, in several functionals alike. Growth counts as the film's where it's near its composition, the precursor doesn't go on depositing with its residues, and no one foreign solid stays favoured, with over one atom a nm² of its foreign elements on the face, through all the doses (in unlimited growth, the precursor's) of the last cycle, or of most of the last ones where they swing. One usually is after some dose, so a real film may be impure. Growth doesn't count as self-limited where a longer dose of the precursor, or of a co-reactant with Al or Zn, was found to raise the deposit steeply, to several layers. All four functionals put every checked deposition from a halide, a carbonyl or RuO4 too far uphill, by about half of its enthalpy's mean size, so a lack of growth, or etching, may be false even where they agree. This model missed our pass mark against published processes (70% of each outcome right, and temperatures within 50 K, better than guessing their median and 75% in order). So did an earlier version, whose cases guided its changes. It ran at its own doses, on flat faces, and is fitted to no case, but wasn't built blind to any. Growth counted, self-limited or not, at any temperature that the paper tried, unless one foreign solid stayed favoured. The figures are rev-vdW-DF2's. Its new cases are too few for a pass. Of 6 processes that grew the metal, it grew it in 3, but all of those are just old cases with one more dose. In 6 that grew an oxide or a nitride, it grew no metal, but nothing else either. For 7 precursors, its temperatures of decomposition were a mean 219 K from the published ones (42% of the absolute temperature; +162 K with its sign), or 120 K (23%; +40 K) if their carbon can become graphite, against 85 K for guessing their median. Many of the published ones are only upper bounds, and one is disputed. On the old cases, which are no test of the changes, it grew the metal in 19 of the 24 that did (RPBE in 4, and rev-vdW-DF2 in 2 if every adsorbate crowds every other), and wrongly in 3 of the 11 that didn't. It was off by 78 K (16%; +58 K) in 18 lowest reported temperatures of growth, against 47 K for guessing, and by 267 K (50%; +255 K) in 8 of decomposition, or 126 K (24%; +37 K) with graphite, against 86 K. Temperatures outside 50 to 650 °C count as those ends, and without graphite 9 of the 15 precursors didn't decompose below 650 °C. Most of the processes that grew the metal burn the ligands of Ru, Rh or Ir, and none confirms the model's growth from a chloride, or of a silicide or an aluminide. The model also missed our pass mark on published processes for Co, Cu, Ni, Pt, W and four nitrides, with no silicide or aluminide among them. They were listed beforehand, but the model was then changed after runs on closely related cycles, and a few weren't calculated. In rev-vdW-DF2 it grew the metal in 13 of 15 that did (7 if every adsorbate crowds every other, and 4 in RPBE), though two of those were only a Cu precursor's own decomposition. The count stayed at 13 until more of nitrogen's steps were added, which made it 14, but that came after these results had been seen, so the gain is no test. It grew the metal in just 2 of 12 more that had been set aside as poorer tests. It grew a conducting nitride in 2 of 10 that did, and only from 450 °C. Of 28 that gave an oxide, another nitride or nothing, it wrongly grew the conductor in 11 (4 with that crowding), and nothing in 14. With O₂ or O₃ as the only co-reactant, all 12 processes of Co, Cu, Ni and W really gave oxides, but it gave the metal in 7. It was off by a mean 122 K (23% of the absolute temperature; +89 K with its sign) in 11 lowest reported temperatures of growth, most of all on the nitrides, against 79 K for guessing their median. In 11 temperatures of decomposition, many only bounds and none on Cu or Ni, it was off by 264 K (51%; +264 K), or 135 K (26%; +84 K) with graphite, against 66 K. Those figures count as 650 °C the 2 that didn't grow below that, and the 7 that didn't decompose (1 with graphite)."], "members": [{"member": "Ru(C2H5)Cp(CO)2", "note": "Perhaps lower in rev-vdW-DF2, r²SCAN+rVV10, optB88-vdW and RPBE. The precursor's carbon has no sink in the model's main runs, so any that stays shuts the face, and limits the growth by assumption. A lack of deposition by the precursor alone, or a window's upper end, is therefore no sign that it's stable. In the other limit, if its carbon can also become graphite with no barrier, which may be too easy, the precursor alone first goes on depositing at 375 °C in rev-vdW-DF2."}, {"member": "Ru(C6H6)(chd)", "note": "None up to 923 K in RPBE. Perhaps lower in rev-vdW-DF2, r²SCAN+rVV10 and optB88-vdW. Its outcome depends on steps whose tops weren't found. The precursor's carbon has no sink in the model's main runs, so any that stays shuts the face, and limits the growth by assumption. A lack of deposition by the precursor alone, or a window's upper end, is therefore no sign that it's stable. In the other limit, if its carbon can also become graphite with no barrier, which may be too easy, the precursor alone first goes on depositing at 50 °C in rev-vdW-DF2."}, {"member": "Ru(C6H6)(tmm)", "note": "None up to 923 K in RPBE. Perhaps lower in rev-vdW-DF2, r²SCAN+rVV10 and optB88-vdW. The precursor's carbon has no sink in the model's main runs, so any that stays shuts the face, and limits the growth by assumption. A lack of deposition by the precursor alone, or a window's upper end, is therefore no sign that it's stable. In the other limit, if its carbon can also become graphite with no barrier, which may be too easy, the precursor alone first goes on depositing at 275 °C in rev-vdW-DF2."}, {"member": "Ru(CH2CHCH2)2(cod)", "note": "None up to 923 K in RPBE. Perhaps lower in rev-vdW-DF2, r²SCAN+rVV10 and optB88-vdW. The precursor's carbon has no sink in the model's main runs, so any that stays shuts the face, and limits the growth by assumption. A lack of deposition by the precursor alone, or a window's upper end, is therefore no sign that it's stable. In the other limit, if its carbon can also become graphite with no barrier, which may be too easy, the precursor alone first goes on depositing at 350 °C in rev-vdW-DF2."}, {"member": "Ru(CH2CHCHCH2)(CO)3", "note": "Perhaps lower in rev-vdW-DF2, r²SCAN+rVV10, optB88-vdW and RPBE. As the precursor lands, a ligand already lets go of much of its hold on the metal, so its binding includes that, and its first barriers aren't those of the whole molecule. Whether a search finds such a form is partly chance, and can make similar precursors' binding differ by over 2 eV. The precursor's carbon has no sink in the model's main runs, so any that stays shuts the face, and limits the growth by assumption. A lack of deposition by the precursor alone, or a window's upper end, is therefore no sign that it's stable. In the other limit, if its carbon can also become graphite with no barrier, which may be too easy, the precursor alone first goes on depositing at 250 °C in rev-vdW-DF2."}, {"member": "Ru(CH2CHCHCH2)(PhEt)", "note": "Perhaps lower in rev-vdW-DF2, r²SCAN+rVV10, optB88-vdW and RPBE. As the precursor lands, a ligand already lets go of much of its hold on the metal, so its binding includes that, and its first barriers aren't those of the whole molecule. Whether a search finds such a form is partly chance, and can make similar precursors' binding differ by over 2 eV. The precursor's carbon has no sink in the model's main runs, so any that stays shuts the face, and limits the growth by assumption. A lack of deposition by the precursor alone, or a window's upper end, is therefore no sign that it's stable. In the other limit, if its carbon can also become graphite with no barrier, which may be too easy, the precursor alone first goes on depositing at 200 °C in rev-vdW-DF2."}, {"member": "Ru(CH3)Cp(CO)2", "note": "Perhaps lower in rev-vdW-DF2, r²SCAN+rVV10, optB88-vdW and RPBE. The precursor's carbon has no sink in the model's main runs, so any that stays shuts the face, and limits the growth by assumption. A lack of deposition by the precursor alone, or a window's upper end, is therefore no sign that it's stable. In the other limit, if its carbon can also become graphite with no barrier, which may be too easy, the precursor alone first goes on depositing at 400 °C in rev-vdW-DF2."}, {"member": "Ru(CO)5", "note": "None up to 923 K in RPBE. The precursor's carbon has no sink in the model's main runs, so any that stays shuts the face, and limits the growth by assumption. A lack of deposition by the precursor alone, or a window's upper end, is therefore no sign that it's stable. In the other limit, if its carbon can also become graphite with no barrier, which may be too easy, the precursor alone first goes on depositing at 75 °C in rev-vdW-DF2.", "rev-vdW-DF2": 848.0, "r²SCAN+rVV10": 898.0, "optB88-vdW": 848.0}, {"member": "Ru(EtCp)(dmpd)", "note": "None up to 923 K in RPBE. Perhaps lower in rev-vdW-DF2, r²SCAN+rVV10 and optB88-vdW. The precursor's carbon has no sink in the model's main runs, so any that stays shuts the face, and limits the growth by assumption. A lack of deposition by the precursor alone, or a window's upper end, is therefore no sign that it's stable. In the other limit, if its carbon can also become graphite with no barrier, which may be too easy, the precursor alone first goes on depositing at 250 °C in rev-vdW-DF2."}, {"member": "Ru(EtCp)2", "note": "None up to 923 K in RPBE. Perhaps lower in rev-vdW-DF2, r²SCAN+rVV10 and optB88-vdW. The precursor's carbon has no sink in the model's main runs, so any that stays shuts the face, and limits the growth by assumption. A lack of deposition by the precursor alone, or a window's upper end, is therefore no sign that it's stable. In the other limit, if its carbon can also become graphite with no barrier, which may be too easy, the precursor alone first goes on depositing at 250 °C in rev-vdW-DF2."}, {"member": "Ru(Me-amd)2(CO)2", "note": "Perhaps lower in rev-vdW-DF2, r²SCAN+rVV10, optB88-vdW and RPBE. As the precursor lands, a ligand already lets go of much of its hold on the metal, so its binding includes that, and its first barriers aren't those of the whole molecule. Whether a search finds such a form is partly chance, and can make similar precursors' binding differ by over 2 eV. The precursor's carbon has no sink in the model's main runs, so any that stays shuts the face, and limits the growth by assumption. A lack of deposition by the precursor alone, or a window's upper end, is therefore no sign that it's stable."}, {"member": "Ru(MeCp)2", "note": "None up to 923 K in RPBE. Perhaps lower in rev-vdW-DF2, r²SCAN+rVV10 and optB88-vdW. The precursor's carbon has no sink in the model's main runs, so any that stays shuts the face, and limits the growth by assumption. A lack of deposition by the precursor alone, or a window's upper end, is therefore no sign that it's stable. In the other limit, if its carbon can also become graphite with no barrier, which may be too easy, the precursor alone first goes on depositing at 375 °C in rev-vdW-DF2."}, {"member": "Ru(PhEt)(chd)", "note": "None up to 923 K in RPBE. Perhaps lower in rev-vdW-DF2, r²SCAN+rVV10 and optB88-vdW. The precursor's carbon has no sink in the model's main runs, so any that stays shuts the face, and limits the growth by assumption. A lack of deposition by the precursor alone, or a window's upper end, is therefore no sign that it's stable. In the other limit, if its carbon can also become graphite with no barrier, which may be too easy, the precursor alone first goes on depositing at 225 °C in rev-vdW-DF2."}, {"member": "Ru(acac)2(CO)2", "note": "None up to 923 K in RPBE. Perhaps lower in rev-vdW-DF2, r²SCAN+rVV10 and optB88-vdW. The precursor's carbon has no sink in the model's main runs, so any that stays shuts the face, and limits the growth by assumption. A lack of deposition by the precursor alone, or a window's upper end, is therefore no sign that it's stable."}, {"member": "Ru(acac)3", "note": "None up to 923 K in RPBE. Perhaps lower in rev-vdW-DF2, r²SCAN+rVV10 and optB88-vdW. The precursor's carbon has no sink in the model's main runs, so any that stays shuts the face, and limits the growth by assumption. A lack of deposition by the precursor alone, or a window's upper end, is therefore no sign that it's stable."}, {"member": "Ru(chd)(CO)3", "note": "With shared crowding, 623 K. The precursor's carbon has no sink in the model's main runs, so any that stays shuts the face, and limits the growth by assumption. A lack of deposition by the precursor alone, or a window's upper end, is therefore no sign that it's stable.", "rev-vdW-DF2": 598.0, "r²SCAN+rVV10": 623.0}, {"member": "Ru(cod)(CO)3", "note": "Perhaps lower in rev-vdW-DF2, r²SCAN+rVV10, optB88-vdW and RPBE. The precursor's carbon has no sink in the model's main runs, so any that stays shuts the face, and limits the growth by assumption. A lack of deposition by the precursor alone, or a window's upper end, is therefore no sign that it's stable. In the other limit, if its carbon can also become graphite with no barrier, which may be too easy, the precursor alone first goes on depositing at 325 °C in rev-vdW-DF2."}, {"member": "Ru(cymene)(chd)", "note": "None up to 923 K in RPBE. Perhaps lower in rev-vdW-DF2, r²SCAN+rVV10 and optB88-vdW. The precursor's carbon has no sink in the model's main runs, so any that stays shuts the face, and limits the growth by assumption. A lack of deposition by the precursor alone, or a window's upper end, is therefore no sign that it's stable. In the other limit, if its carbon can also become graphite with no barrier, which may be too easy, the precursor alone first goes on depositing at 250 °C in rev-vdW-DF2."}, {"member": "Ru(cymene)(tmm)", "note": "None up to 923 K in RPBE. Perhaps lower in rev-vdW-DF2, r²SCAN+rVV10 and optB88-vdW. The precursor's carbon has no sink in the model's main runs, so any that stays shuts the face, and limits the growth by assumption. A lack of deposition by the precursor alone, or a window's upper end, is therefore no sign that it's stable. In the other limit, if its carbon can also become graphite with no barrier, which may be too easy, the precursor alone first goes on depositing at 250 °C in rev-vdW-DF2."}, {"member": "Ru(dmbd)(CO)3", "note": "Perhaps lower in rev-vdW-DF2, r²SCAN+rVV10, optB88-vdW and RPBE. The precursor's carbon has no sink in the model's main runs, so any that stays shuts the face, and limits the growth by assumption. A lack of deposition by the precursor alone, or a window's upper end, is therefore no sign that it's stable. In the other limit, if its carbon can also become graphite with no barrier, which may be too easy, the precursor alone first goes on depositing at 275 °C in rev-vdW-DF2."}, {"member": "Ru(dmpd)2", "note": "None up to 923 K in RPBE. Perhaps lower in rev-vdW-DF2, r²SCAN+rVV10 and optB88-vdW. The precursor's carbon has no sink in the model's main runs, so any that stays shuts the face, and limits the growth by assumption. A lack of deposition by the precursor alone, or a window's upper end, is therefore no sign that it's stable. In the other limit, if its carbon can also become graphite with no barrier, which may be too easy, the precursor alone first goes on depositing at 200 °C in rev-vdW-DF2."}, {"member": "Ru(hfac)2(CO)2", "note": "None up to 923 K in RPBE. Perhaps lower in optB88-vdW. The precursor's carbon has no sink in the model's main runs, so any that stays shuts the face, and limits the growth by assumption. A lack of deposition by the precursor alone, or a window's upper end, is therefore no sign that it's stable. In the other limit, if its carbon can also become graphite with no barrier, which may be too easy, the precursor alone still stops up to 650 °C in rev-vdW-DF2. Other residues, or fragments that don't reach bare C, can still shut the face, so that is no sign of stability either.", "rev-vdW-DF2": 348.0}, {"member": "Ru(tmm)(CO)3", "note": "Perhaps lower in rev-vdW-DF2, r²SCAN+rVV10, optB88-vdW and RPBE. The precursor's carbon has no sink in the model's main runs, so any that stays shuts the face, and limits the growth by assumption. A lack of deposition by the precursor alone, or a window's upper end, is therefore no sign that it's stable. In the other limit, if its carbon can also become graphite with no barrier, which may be too easy, the precursor alone first goes on depositing at 300 °C in rev-vdW-DF2."}, {"member": "Ru3(CO)12", "note": "None up to 923 K in RPBE. The precursor's carbon has no sink in the model's main runs, so any that stays shuts the face, and limits the growth by assumption. A lack of deposition by the precursor alone, or a window's upper end, is therefore no sign that it's stable.", "rev-vdW-DF2": 848.0, "r²SCAN+rVV10": 898.0, "optB88-vdW": 848.0}, {"member": "RuCp2", "note": "None up to 923 K in RPBE. Perhaps lower in rev-vdW-DF2, r²SCAN+rVV10 and optB88-vdW. The precursor's carbon has no sink in the model's main runs, so any that stays shuts the face, and limits the growth by assumption. A lack of deposition by the precursor alone, or a window's upper end, is therefore no sign that it's stable. In the other limit, if its carbon can also become graphite with no barrier, which may be too easy, the precursor alone first goes on depositing at 375 °C in rev-vdW-DF2."}, {"member": "[RuCl2(CO)3]2", "note": "None up to 923 K in rev-vdW-DF2, r²SCAN+rVV10, optB88-vdW and RPBE. The precursor's carbon has no sink in the model's main runs, so any that stays shuts the face, and limits the growth by assumption. A lack of deposition by the precursor alone, or a window's upper end, is therefore no sign that it's stable. In the other limit, if its carbon can also become graphite with no barrier, which may be too easy, the precursor alone first goes on depositing at 300 °C in rev-vdW-DF2. RuCl3 (which is assumed to be as volatile as RuI3) leaves as fast as its vapour pressure in the model allows at 425 to 475 °C in rev-vdW-DF2; 375 to 550 °C in r²SCAN+rVV10; 425 to 525 °C in optB88-vdW. That rate is an upper bound, and the pressure can be several powers of ten off, so any etching, onset or end of growth there is unsure."}]}, {"quantity": "the lowest temperature at which the precursor by itself goes on depositing if its carbon can also become graphite with no barrier, in K", "methods_and_checks": ["Our own mean-field simulations of thermal ALD on one face of the film, every 25 °C from 50 to 650 °C, with rate constants from plane-wave DFT: rev-vdW-DF2's structures and vibrations, and each functional's single points. The model has only the film's own surface and buries free carbon only where a quantity says so, so it can miss the decomposition that ends a real window. It assumes that by-products never return, so that an uphill cycle can run, that a dose of Si or B limits itself, and that just one layer of a compound film can react in a cycle, and mixes freely. It also assumes that H and a co-reactant's own species don't crowd the precursor's, though in DFT's layers they do. Many windows rest on that, so a note gives rev-vdW-DF2's value with shared crowding where it differs. Each cycle has its own list of steps, whose choice can change a carbon-bearing precursor's growth hundreds of times, and decide whether there is any. A full layer can jam, since a step's products need their whole size in it, which can give a false lack of growth. Growth can be very sensitive to those sizes: making one residue 7% smaller cut one cycle's a hundredfold, and giving fragments that differ only in H their own sizes, in place of one, moved some onsets by over 200 K, in several functionals alike. Growth counts as the film's where it's near its composition, the precursor doesn't go on depositing with its residues, and no one foreign solid stays favoured, with over one atom a nm² of its foreign elements on the face, through all the doses (in unlimited growth, the precursor's) of the last cycle, or of most of the last ones where they swing. One usually is after some dose, so a real film may be impure. Growth doesn't count as self-limited where a longer dose of the precursor, or of a co-reactant with Al or Zn, was found to raise the deposit steeply, to several layers. All four functionals put every checked deposition from a halide, a carbonyl or RuO4 too far uphill, by about half of its enthalpy's mean size, so a lack of growth, or etching, may be false even where they agree. This model missed our pass mark against published processes (70% of each outcome right, and temperatures within 50 K, better than guessing their median and 75% in order). So did an earlier version, whose cases guided its changes. It ran at its own doses, on flat faces, and is fitted to no case, but wasn't built blind to any. Growth counted, self-limited or not, at any temperature that the paper tried, unless one foreign solid stayed favoured. The figures are rev-vdW-DF2's. Its new cases are too few for a pass. Of 6 processes that grew the metal, it grew it in 3, but all of those are just old cases with one more dose. In 6 that grew an oxide or a nitride, it grew no metal, but nothing else either. For 7 precursors, its temperatures of decomposition were a mean 219 K from the published ones (42% of the absolute temperature; +162 K with its sign), or 120 K (23%; +40 K) if their carbon can become graphite, against 85 K for guessing their median. Many of the published ones are only upper bounds, and one is disputed. On the old cases, which are no test of the changes, it grew the metal in 19 of the 24 that did (RPBE in 4, and rev-vdW-DF2 in 2 if every adsorbate crowds every other), and wrongly in 3 of the 11 that didn't. It was off by 78 K (16%; +58 K) in 18 lowest reported temperatures of growth, against 47 K for guessing, and by 267 K (50%; +255 K) in 8 of decomposition, or 126 K (24%; +37 K) with graphite, against 86 K. Temperatures outside 50 to 650 °C count as those ends, and without graphite 9 of the 15 precursors didn't decompose below 650 °C. Most of the processes that grew the metal burn the ligands of Ru, Rh or Ir, and none confirms the model's growth from a chloride, or of a silicide or an aluminide. The model also missed our pass mark on published processes for Co, Cu, Ni, Pt, W and four nitrides, with no silicide or aluminide among them. They were listed beforehand, but the model was then changed after runs on closely related cycles, and a few weren't calculated. In rev-vdW-DF2 it grew the metal in 13 of 15 that did (7 if every adsorbate crowds every other, and 4 in RPBE), though two of those were only a Cu precursor's own decomposition. The count stayed at 13 until more of nitrogen's steps were added, which made it 14, but that came after these results had been seen, so the gain is no test. It grew the metal in just 2 of 12 more that had been set aside as poorer tests. It grew a conducting nitride in 2 of 10 that did, and only from 450 °C. Of 28 that gave an oxide, another nitride or nothing, it wrongly grew the conductor in 11 (4 with that crowding), and nothing in 14. With O₂ or O₃ as the only co-reactant, all 12 processes of Co, Cu, Ni and W really gave oxides, but it gave the metal in 7. It was off by a mean 122 K (23% of the absolute temperature; +89 K with its sign) in 11 lowest reported temperatures of growth, most of all on the nitrides, against 79 K for guessing their median. In 11 temperatures of decomposition, many only bounds and none on Cu or Ni, it was off by 264 K (51%; +264 K), or 135 K (26%; +84 K) with graphite, against 66 K. Those figures count as 650 °C the 2 that didn't grow below that, and the 7 that didn't decompose (1 with graphite)."], "members": [{"member": "Ru(C2H5)Cp(CO)2", "note": "With shared crowding, 623 K. The precursor's carbon has no sink in the model's main runs, so any that stays shuts the face, and limits the growth by assumption. A lack of deposition by the precursor alone, or a window's upper end, is therefore no sign that it's stable. In the other limit, if its carbon can also become graphite with no barrier, which may be too easy, the precursor alone first goes on depositing at 375 °C in rev-vdW-DF2.", "rev-vdW-DF2": 648.0, "r²SCAN+rVV10": 673.0, "optB88-vdW": 623.0}, {"member": "Ru(C6H6)(chd)", "note": "No temperature can be given in RPBE. Perhaps lower in rev-vdW-DF2, r²SCAN+rVV10 and optB88-vdW. Its outcome depends on steps whose tops weren't found. The precursor's carbon has no sink in the model's main runs, so any that stays shuts the face, and limits the growth by assumption. A lack of deposition by the precursor alone, or a window's upper end, is therefore no sign that it's stable. In the other limit, if its carbon can also become graphite with no barrier, which may be too easy, the precursor alone first goes on depositing at 50 °C in rev-vdW-DF2."}, {"member": "Ru(C6H6)(tmm)", "note": "No temperature can be given in RPBE. The precursor's carbon has no sink in the model's main runs, so any that stays shuts the face, and limits the growth by assumption. A lack of deposition by the precursor alone, or a window's upper end, is therefore no sign that it's stable. In the other limit, if its carbon can also become graphite with no barrier, which may be too easy, the precursor alone first goes on depositing at 275 °C in rev-vdW-DF2.", "rev-vdW-DF2": 548.0, "optB88-vdW": 548.0}, {"member": "Ru(CH2CHCH2)2(cod)", "note": "No temperature can be given in RPBE. The precursor's carbon has no sink in the model's main runs, so any that stays shuts the face, and limits the growth by assumption. A lack of deposition by the precursor alone, or a window's upper end, is therefore no sign that it's stable. In the other limit, if its carbon can also become graphite with no barrier, which may be too easy, the precursor alone first goes on depositing at 350 °C in rev-vdW-DF2.", "rev-vdW-DF2": 623.0, "r²SCAN+rVV10": 648.0, "optB88-vdW": 598.0}, {"member": "Ru(CH2CHCHCH2)(CO)3", "note": "As the precursor lands, a ligand already lets go of much of its hold on the metal, so its binding includes that, and its first barriers aren't those of the whole molecule. Whether a search finds such a form is partly chance, and can make similar precursors' binding differ by over 2 eV. The precursor's carbon has no sink in the model's main runs, so any that stays shuts the face, and limits the growth by assumption. A lack of deposition by the precursor alone, or a window's upper end, is therefore no sign that it's stable. In the other limit, if its carbon can also become graphite with no barrier, which may be too easy, the precursor alone first goes on depositing at 250 °C in rev-vdW-DF2."}, {"member": "Ru(CH2CHCHCH2)(PhEt)", "note": "As the precursor lands, a ligand already lets go of much of its hold on the metal, so its binding includes that, and its first barriers aren't those of the whole molecule. Whether a search finds such a form is partly chance, and can make similar precursors' binding differ by over 2 eV. The precursor's carbon has no sink in the model's main runs, so any that stays shuts the face, and limits the growth by assumption. A lack of deposition by the precursor alone, or a window's upper end, is therefore no sign that it's stable. In the other limit, if its carbon can also become graphite with no barrier, which may be too easy, the precursor alone first goes on depositing at 200 °C in rev-vdW-DF2.", "rev-vdW-DF2": 473.0, "r²SCAN+rVV10": 498.0}, {"member": "Ru(CH3)Cp(CO)2", "note": "With shared crowding, 648 K. The precursor's carbon has no sink in the model's main runs, so any that stays shuts the face, and limits the growth by assumption. A lack of deposition by the precursor alone, or a window's upper end, is therefore no sign that it's stable. In the other limit, if its carbon can also become graphite with no barrier, which may be too easy, the precursor alone first goes on depositing at 400 °C in rev-vdW-DF2.", "rev-vdW-DF2": 673.0, "r²SCAN+rVV10": 723.0, "optB88-vdW": 673.0}, {"member": "Ru(CO)5", "note": "Perhaps lower in optB88-vdW and RPBE. The precursor's carbon has no sink in the model's main runs, so any that stays shuts the face, and limits the growth by assumption. A lack of deposition by the precursor alone, or a window's upper end, is therefore no sign that it's stable. In the other limit, if its carbon can also become graphite with no barrier, which may be too easy, the precursor alone first goes on depositing at 75 °C in rev-vdW-DF2.", "rev-vdW-DF2": 348.0, "r²SCAN+rVV10": 398.0}, {"member": "Ru(EtCp)(dmpd)", "note": "No temperature can be given in RPBE. The precursor's carbon has no sink in the model's main runs, so any that stays shuts the face, and limits the growth by assumption. A lack of deposition by the precursor alone, or a window's upper end, is therefore no sign that it's stable. In the other limit, if its carbon can also become graphite with no barrier, which may be too easy, the precursor alone first goes on depositing at 250 °C in rev-vdW-DF2.", "r²SCAN+rVV10": 548.0}, {"member": "Ru(EtCp)2", "note": "No temperature can be given in RPBE. With shared crowding, 548 K. The precursor's carbon has no sink in the model's main runs, so any that stays shuts the face, and limits the growth by assumption. A lack of deposition by the precursor alone, or a window's upper end, is therefore no sign that it's stable. In the other limit, if its carbon can also become graphite with no barrier, which may be too easy, the precursor alone first goes on depositing at 250 °C in rev-vdW-DF2."}, {"member": "Ru(Me-amd)2(CO)2", "note": "No temperature can be given in RPBE. As the precursor lands, a ligand already lets go of much of its hold on the metal, so its binding includes that, and its first barriers aren't those of the whole molecule. Whether a search finds such a form is partly chance, and can make similar precursors' binding differ by over 2 eV. The precursor's carbon has no sink in the model's main runs, so any that stays shuts the face, and limits the growth by assumption. A lack of deposition by the precursor alone, or a window's upper end, is therefore no sign that it's stable.", "r²SCAN+rVV10": 473.0}, {"member": "Ru(MeCp)2", "note": "No temperature can be given in RPBE. The precursor's carbon has no sink in the model's main runs, so any that stays shuts the face, and limits the growth by assumption. A lack of deposition by the precursor alone, or a window's upper end, is therefore no sign that it's stable. In the other limit, if its carbon can also become graphite with no barrier, which may be too easy, the precursor alone first goes on depositing at 375 °C in rev-vdW-DF2.", "rev-vdW-DF2": 648.0, "r²SCAN+rVV10": 698.0, "optB88-vdW": 648.0}, {"member": "Ru(PhEt)(chd)", "note": "No temperature can be given in RPBE. The precursor's carbon has no sink in the model's main runs, so any that stays shuts the face, and limits the growth by assumption. A lack of deposition by the precursor alone, or a window's upper end, is therefore no sign that it's stable. In the other limit, if its carbon can also become graphite with no barrier, which may be too easy, the precursor alone first goes on depositing at 225 °C in rev-vdW-DF2.", "rev-vdW-DF2": 498.0, "r²SCAN+rVV10": 548.0, "optB88-vdW": 498.0}, {"member": "Ru(acac)2(CO)2", "note": "No temperature can be given in RPBE. The precursor's carbon has no sink in the model's main runs, so any that stays shuts the face, and limits the growth by assumption. A lack of deposition by the precursor alone, or a window's upper end, is therefore no sign that it's stable.", "r²SCAN+rVV10": 473.0, "optB88-vdW": 423.0}, {"member": "Ru(acac)3", "note": "No temperature can be given in RPBE. The precursor's carbon has no sink in the model's main runs, so any that stays shuts the face, and limits the growth by assumption. A lack of deposition by the precursor alone, or a window's upper end, is therefore no sign that it's stable.", "r²SCAN+rVV10": 498.0}, {"member": "Ru(chd)(CO)3", "note": "The precursor's carbon has no sink in the model's main runs, so any that stays shuts the face, and limits the growth by assumption. A lack of deposition by the precursor alone, or a window's upper end, is therefore no sign that it's stable.", "optB88-vdW": 348.0}, {"member": "Ru(cod)(CO)3", "note": "The precursor's carbon has no sink in the model's main runs, so any that stays shuts the face, and limits the growth by assumption. A lack of deposition by the precursor alone, or a window's upper end, is therefore no sign that it's stable. In the other limit, if its carbon can also become graphite with no barrier, which may be too easy, the precursor alone first goes on depositing at 325 °C in rev-vdW-DF2.", "rev-vdW-DF2": 598.0, "r²SCAN+rVV10": 623.0, "optB88-vdW": 673.0, "RPBE": 698.0}, {"member": "Ru(cymene)(chd)", "note": "No temperature can be given in RPBE. The precursor's carbon has no sink in the model's main runs, so any that stays shuts the face, and limits the growth by assumption. A lack of deposition by the precursor alone, or a window's upper end, is therefore no sign that it's stable. In the other limit, if its carbon can also become graphite with no barrier, which may be too easy, the precursor alone first goes on depositing at 250 °C in rev-vdW-DF2.", "optB88-vdW": 498.0}, {"member": "Ru(cymene)(tmm)", "note": "No temperature can be given in RPBE. The precursor's carbon has no sink in the model's main runs, so any that stays shuts the face, and limits the growth by assumption. A lack of deposition by the precursor alone, or a window's upper end, is therefore no sign that it's stable. In the other limit, if its carbon can also become graphite with no barrier, which may be too easy, the precursor alone first goes on depositing at 250 °C in rev-vdW-DF2."}, {"member": "Ru(dmbd)(CO)3", "note": "The precursor's carbon has no sink in the model's main runs, so any that stays shuts the face, and limits the growth by assumption. A lack of deposition by the precursor alone, or a window's upper end, is therefore no sign that it's stable. In the other limit, if its carbon can also become graphite with no barrier, which may be too easy, the precursor alone first goes on depositing at 275 °C in rev-vdW-DF2.", "rev-vdW-DF2": 548.0, "r²SCAN+rVV10": 548.0, "optB88-vdW": 548.0, "RPBE": 473.0}, {"member": "Ru(dmpd)2", "note": "No temperature can be given in RPBE. The precursor's carbon has no sink in the model's main runs, so any that stays shuts the face, and limits the growth by assumption. A lack of deposition by the precursor alone, or a window's upper end, is therefore no sign that it's stable. In the other limit, if its carbon can also become graphite with no barrier, which may be too easy, the precursor alone first goes on depositing at 200 °C in rev-vdW-DF2.", "rev-vdW-DF2": 473.0, "r²SCAN+rVV10": 498.0, "optB88-vdW": 473.0}, {"member": "Ru(hfac)2(CO)2", "note": "No temperature can be given in rev-vdW-DF2, r²SCAN+rVV10, optB88-vdW and RPBE. The precursor's carbon has no sink in the model's main runs, so any that stays shuts the face, and limits the growth by assumption. A lack of deposition by the precursor alone, or a window's upper end, is therefore no sign that it's stable. In the other limit, if its carbon can also become graphite with no barrier, which may be too easy, the precursor alone still stops up to 650 °C in rev-vdW-DF2. Other residues, or fragments that don't reach bare C, can still shut the face, so that is no sign of stability either."}, {"member": "Ru(tmm)(CO)3", "note": "The precursor's carbon has no sink in the model's main runs, so any that stays shuts the face, and limits the growth by assumption. A lack of deposition by the precursor alone, or a window's upper end, is therefore no sign that it's stable. In the other limit, if its carbon can also become graphite with no barrier, which may be too easy, the precursor alone first goes on depositing at 300 °C in rev-vdW-DF2.", "r²SCAN+rVV10": 598.0, "RPBE": 473.0}, {"member": "Ru3(CO)12", "note": "Perhaps lower in RPBE. The precursor's carbon has no sink in the model's main runs, so any that stays shuts the face, and limits the growth by assumption. A lack of deposition by the precursor alone, or a window's upper end, is therefore no sign that it's stable.", "r²SCAN+rVV10": 398.0, "optB88-vdW": 348.0}, {"member": "RuCp2", "note": "No temperature can be given in RPBE. With shared crowding, 623 K. The precursor's carbon has no sink in the model's main runs, so any that stays shuts the face, and limits the growth by assumption. A lack of deposition by the precursor alone, or a window's upper end, is therefore no sign that it's stable. In the other limit, if its carbon can also become graphite with no barrier, which may be too easy, the precursor alone first goes on depositing at 375 °C in rev-vdW-DF2.", "rev-vdW-DF2": 648.0, "r²SCAN+rVV10": 673.0, "optB88-vdW": 623.0}, {"member": "[RuCl2(CO)3]2", "note": "The precursor's carbon has no sink in the model's main runs, so any that stays shuts the face, and limits the growth by assumption. A lack of deposition by the precursor alone, or a window's upper end, is therefore no sign that it's stable. In the other limit, if its carbon can also become graphite with no barrier, which may be too easy, the precursor alone first goes on depositing at 300 °C in rev-vdW-DF2. RuCl3 (which is assumed to be as volatile as RuI3) leaves as fast as its vapour pressure in the model allows at 425 to 475 °C in rev-vdW-DF2; 375 to 550 °C in r²SCAN+rVV10; 425 to 525 °C in optB88-vdW. That rate is an upper bound, and the pressure can be several powers of ten off, so any etching, onset or end of growth there is unsure.", "r²SCAN+rVV10": 623.0, "optB88-vdW": 598.0, "RPBE": 623.0}]}, {"quantity": "the width of the film's window of self-limited growth up to 400 °C, in K (25 for each temperature in it)", "methods_and_checks": ["Our own mean-field simulations of thermal ALD on one face of the film, every 25 °C from 50 to 650 °C, with rate constants from plane-wave DFT: rev-vdW-DF2's structures and vibrations, and each functional's single points. The model has only the film's own surface and buries free carbon only where a quantity says so, so it can miss the decomposition that ends a real window. It assumes that by-products never return, so that an uphill cycle can run, that a dose of Si or B limits itself, and that just one layer of a compound film can react in a cycle, and mixes freely. It also assumes that H and a co-reactant's own species don't crowd the precursor's, though in DFT's layers they do. Many windows rest on that, so a note gives rev-vdW-DF2's value with shared crowding where it differs. Each cycle has its own list of steps, whose choice can change a carbon-bearing precursor's growth hundreds of times, and decide whether there is any. A full layer can jam, since a step's products need their whole size in it, which can give a false lack of growth. Growth can be very sensitive to those sizes: making one residue 7% smaller cut one cycle's a hundredfold, and giving fragments that differ only in H their own sizes, in place of one, moved some onsets by over 200 K, in several functionals alike. Growth counts as the film's where it's near its composition, the precursor doesn't go on depositing with its residues, and no one foreign solid stays favoured, with over one atom a nm² of its foreign elements on the face, through all the doses (in unlimited growth, the precursor's) of the last cycle, or of most of the last ones where they swing. One usually is after some dose, so a real film may be impure. Growth doesn't count as self-limited where a longer dose of the precursor, or of a co-reactant with Al or Zn, was found to raise the deposit steeply, to several layers. All four functionals put every checked deposition from a halide, a carbonyl or RuO4 too far uphill, by about half of its enthalpy's mean size, so a lack of growth, or etching, may be false even where they agree. This model missed our pass mark against published processes (70% of each outcome right, and temperatures within 50 K, better than guessing their median and 75% in order). So did an earlier version, whose cases guided its changes. It ran at its own doses, on flat faces, and is fitted to no case, but wasn't built blind to any. Growth counted, self-limited or not, at any temperature that the paper tried, unless one foreign solid stayed favoured. The figures are rev-vdW-DF2's. Its new cases are too few for a pass. Of 6 processes that grew the metal, it grew it in 3, but all of those are just old cases with one more dose. In 6 that grew an oxide or a nitride, it grew no metal, but nothing else either. For 7 precursors, its temperatures of decomposition were a mean 219 K from the published ones (42% of the absolute temperature; +162 K with its sign), or 120 K (23%; +40 K) if their carbon can become graphite, against 85 K for guessing their median. Many of the published ones are only upper bounds, and one is disputed. On the old cases, which are no test of the changes, it grew the metal in 19 of the 24 that did (RPBE in 4, and rev-vdW-DF2 in 2 if every adsorbate crowds every other), and wrongly in 3 of the 11 that didn't. It was off by 78 K (16%; +58 K) in 18 lowest reported temperatures of growth, against 47 K for guessing, and by 267 K (50%; +255 K) in 8 of decomposition, or 126 K (24%; +37 K) with graphite, against 86 K. Temperatures outside 50 to 650 °C count as those ends, and without graphite 9 of the 15 precursors didn't decompose below 650 °C. Most of the processes that grew the metal burn the ligands of Ru, Rh or Ir, and none confirms the model's growth from a chloride, or of a silicide or an aluminide. The model also missed our pass mark on published processes for Co, Cu, Ni, Pt, W and four nitrides, with no silicide or aluminide among them. They were listed beforehand, but the model was then changed after runs on closely related cycles, and a few weren't calculated. In rev-vdW-DF2 it grew the metal in 13 of 15 that did (7 if every adsorbate crowds every other, and 4 in RPBE), though two of those were only a Cu precursor's own decomposition. The count stayed at 13 until more of nitrogen's steps were added, which made it 14, but that came after these results had been seen, so the gain is no test. It grew the metal in just 2 of 12 more that had been set aside as poorer tests. It grew a conducting nitride in 2 of 10 that did, and only from 450 °C. Of 28 that gave an oxide, another nitride or nothing, it wrongly grew the conductor in 11 (4 with that crowding), and nothing in 14. With O₂ or O₃ as the only co-reactant, all 12 processes of Co, Cu, Ni and W really gave oxides, but it gave the metal in 7. It was off by a mean 122 K (23% of the absolute temperature; +89 K with its sign) in 11 lowest reported temperatures of growth, most of all on the nitrides, against 79 K for guessing their median. In 11 temperatures of decomposition, many only bounds and none on Cu or Ni, it was off by 264 K (51%; +264 K), or 135 K (26%; +84 K) with graphite, against 66 K. Those figures count as 650 °C the 2 that didn't grow below that, and the 7 that didn't decompose (1 with graphite)."], "members": [{"member": "Ru(C2H5)Cp(CO)2", "note": "With shared crowding, 0 K. The precursor's own deposition leaves 150 K of rev-vdW-DF2's window if its carbon can also become graphite with no barrier. At 325 °C rev-vdW-DF2 favours solid C after Ru(C2H5)Cp(CO)2, by 0.87 eV an atom; and RuO2 after O3, by 0.78 eV an atom. The model keeps such atoms on top, for another dose to remove, so a real film may be less pure, or that solid. The precursor's carbon has no sink in the model's main runs, so any that stays shuts the face, and limits the growth by assumption. A lack of deposition by the precursor alone, or a window's upper end, is therefore no sign that it's stable. In the other limit, if its carbon can also become graphite with no barrier, which may be too easy, the precursor alone first goes on depositing at 375 °C in rev-vdW-DF2. Up to 400 °C the film is etched as RuO4 in only some functionals (375 to 400 °C in RPBE), so that may be their error.", "rev-vdW-DF2": 200.0}, {"member": "Ru(C6H6)(chd)", "note": "With shared crowding, 0 K. The precursor's own deposition leaves 0 K of rev-vdW-DF2's window if its carbon can also become graphite with no barrier. At 350 °C rev-vdW-DF2 favours solid C after Ru(C6H6)(chd), by 0.57 eV an atom; and RuO2 after O3, by 0.77 eV an atom. The model keeps such atoms on top, for another dose to remove, so a real film may be less pure, or that solid. Its outcome depends on steps whose tops weren't found. The precursor's carbon has no sink in the model's main runs, so any that stays shuts the face, and limits the growth by assumption. A lack of deposition by the precursor alone, or a window's upper end, is therefore no sign that it's stable. In the other limit, if its carbon can also become graphite with no barrier, which may be too easy, the precursor alone first goes on depositing at 50 °C in rev-vdW-DF2. Up to 400 °C the film is etched as RuO4 in only some functionals (350 to 400 °C in RPBE), so that may be their error.", "RPBE": 0.0}, {"member": "Ru(C6H6)(tmm)", "note": "With shared crowding, 0 K. The precursor's own deposition leaves 25 K of rev-vdW-DF2's window if its carbon can also become graphite with no barrier. At 325 °C rev-vdW-DF2 favours solid C after Ru(C6H6)(tmm), by 0.70 eV an atom; and RuO2 after O3, by 0.78 eV an atom. The model keeps such atoms on top, for another dose to remove, so a real film may be less pure, or that solid. The precursor's carbon has no sink in the model's main runs, so any that stays shuts the face, and limits the growth by assumption. A lack of deposition by the precursor alone, or a window's upper end, is therefore no sign that it's stable. In the other limit, if its carbon can also become graphite with no barrier, which may be too easy, the precursor alone first goes on depositing at 275 °C in rev-vdW-DF2. Up to 400 °C the film is etched as RuO4 in only some functionals (350 to 400 °C in RPBE), so that may be their error.", "RPBE": 0.0}, {"member": "Ru(CH2CHCH2)2(cod)", "note": "With shared crowding, 0 K. The precursor's own deposition leaves 0 K of rev-vdW-DF2's window if its carbon can also become graphite with no barrier. At 400 °C rev-vdW-DF2 favours solid C after Ru(CH2CHCH2)2(cod), by 0.53 eV an atom; and RuO2 after O3, by 0.73 eV an atom. The model keeps such atoms on top, for another dose to remove, so a real film may be less pure, or that solid. The precursor's carbon has no sink in the model's main runs, so any that stays shuts the face, and limits the growth by assumption. A lack of deposition by the precursor alone, or a window's upper end, is therefore no sign that it's stable. In the other limit, if its carbon can also become graphite with no barrier, which may be too easy, the precursor alone first goes on depositing at 350 °C in rev-vdW-DF2. At 350 to 375 °C in rev-vdW-DF2; 400 °C in optB88-vdW the cycles don't settle, but swing, and their mean is given. Such swings need the model's uniform layer, and may not be real. Up to 400 °C the film is etched as RuO4 in only some functionals (350 to 400 °C in RPBE), so that may be their error.", "r²SCAN+rVV10": 0.0, "optB88-vdW": 0.0, "RPBE": 0.0}, {"member": "Ru(CH2CHCHCH2)(CO)3", "note": "With shared crowding, 0 K. At 275 °C rev-vdW-DF2 favours solid C after Ru(CH2CHCHCH2)(CO)3, by 1.00 eV an atom; and RuO2 after O3, by 0.82 eV an atom. The model keeps such atoms on top, for another dose to remove, so a real film may be less pure, or that solid. As the precursor lands, a ligand already lets go of much of its hold on the metal, so its binding includes that, and its first barriers aren't those of the whole molecule. Whether a search finds such a form is partly chance, and can make similar precursors' binding differ by over 2 eV. The precursor's carbon has no sink in the model's main runs, so any that stays shuts the face, and limits the growth by assumption. A lack of deposition by the precursor alone, or a window's upper end, is therefore no sign that it's stable. In the other limit, if its carbon can also become graphite with no barrier, which may be too easy, the precursor alone first goes on depositing at 250 °C in rev-vdW-DF2.", "rev-vdW-DF2": 300.0, "r²SCAN+rVV10": 300.0, "optB88-vdW": 200.0, "RPBE": 225.0}, {"member": "Ru(CH2CHCHCH2)(PhEt)", "note": "With shared crowding, 0 K. The precursor's own deposition leaves 25 K of rev-vdW-DF2's window if its carbon can also become graphite with no barrier. At 350 °C rev-vdW-DF2 favours solid C after Ru(CH2CHCHCH2)(PhEt), by 0.79 eV an atom; and RuO2 after O3, by 0.77 eV an atom. The model keeps such atoms on top, for another dose to remove, so a real film may be less pure, or that solid. As the precursor lands, a ligand already lets go of much of its hold on the metal, so its binding includes that, and its first barriers aren't those of the whole molecule. Whether a search finds such a form is partly chance, and can make similar precursors' binding differ by over 2 eV. The precursor's carbon has no sink in the model's main runs, so any that stays shuts the face, and limits the growth by assumption. A lack of deposition by the precursor alone, or a window's upper end, is therefore no sign that it's stable. In the other limit, if its carbon can also become graphite with no barrier, which may be too easy, the precursor alone first goes on depositing at 200 °C in rev-vdW-DF2."}, {"member": "Ru(CH3)Cp(CO)2", "note": "With shared crowding, 0 K. At 325 °C rev-vdW-DF2 favours solid C after Ru(CH3)Cp(CO)2, by 0.91 eV an atom; and RuO2 after O3, by 0.78 eV an atom. The model keeps such atoms on top, for another dose to remove, so a real film may be less pure, or that solid. The precursor's carbon has no sink in the model's main runs, so any that stays shuts the face, and limits the growth by assumption. A lack of deposition by the precursor alone, or a window's upper end, is therefore no sign that it's stable. In the other limit, if its carbon can also become graphite with no barrier, which may be too easy, the precursor alone first goes on depositing at 400 °C in rev-vdW-DF2. At 225 °C in optB88-vdW the cycles don't settle, but swing, and their mean is given. Such swings need the model's uniform layer, and may not be real. Up to 400 °C the film is etched as RuO4 in only some functionals (375 °C in RPBE), so that may be their error.", "rev-vdW-DF2": 200.0}, {"member": "Ru(CO)5", "note": "With shared crowding, 0 K. At 75 °C rev-vdW-DF2 favours solid RuO2 after O3, by 0.95 eV an atom. The model keeps such atoms on top, for another dose to remove, so a real film may be less pure, or that solid. The precursor's carbon has no sink in the model's main runs, so any that stays shuts the face, and limits the growth by assumption. A lack of deposition by the precursor alone, or a window's upper end, is therefore no sign that it's stable. In the other limit, if its carbon can also become graphite with no barrier, which may be too easy, the precursor alone first goes on depositing at 75 °C in rev-vdW-DF2.", "rev-vdW-DF2": 50.0, "r²SCAN+rVV10": 50.0, "RPBE": 0.0}, {"member": "Ru(EtCp)(dmpd)", "note": "With shared crowding, 0 K. The precursor's own deposition leaves 0 K of rev-vdW-DF2's window if its carbon can also become graphite with no barrier. At 375 °C rev-vdW-DF2 favours solid C after Ru(EtCp)(dmpd), by 0.73 eV an atom; and RuO2 after O3, by 0.75 eV an atom. The model keeps such atoms on top, for another dose to remove, so a real film may be less pure, or that solid. The precursor's carbon has no sink in the model's main runs, so any that stays shuts the face, and limits the growth by assumption. A lack of deposition by the precursor alone, or a window's upper end, is therefore no sign that it's stable. In the other limit, if its carbon can also become graphite with no barrier, which may be too easy, the precursor alone first goes on depositing at 250 °C in rev-vdW-DF2. Up to 400 °C the film is etched as RuO4 in only some functionals (350 to 400 °C in RPBE), so that may be their error.", "r²SCAN+rVV10": 50.0, "RPBE": 0.0}, {"member": "Ru(EtCp)2", "note": "With shared crowding, 0 K. The precursor's own deposition leaves 0 K of rev-vdW-DF2's window if its carbon can also become graphite with no barrier. At 350 °C rev-vdW-DF2 favours solid C after Ru(EtCp)2, by 0.61 eV an atom; and RuO2 after O3, by 0.77 eV an atom. The model keeps such atoms on top, for another dose to remove, so a real film may be less pure, or that solid. The precursor's carbon has no sink in the model's main runs, so any that stays shuts the face, and limits the growth by assumption. A lack of deposition by the precursor alone, or a window's upper end, is therefore no sign that it's stable. In the other limit, if its carbon can also become graphite with no barrier, which may be too easy, the precursor alone first goes on depositing at 250 °C in rev-vdW-DF2. Up to 400 °C the film is etched as RuO4 in only some functionals (350 to 400 °C in RPBE), so that may be their error.", "RPBE": 0.0}, {"member": "Ru(Me-amd)2(CO)2", "note": "With shared crowding, 0 K. The precursor's own deposition leaves 0 K of rev-vdW-DF2's window if its carbon can also become graphite with no barrier. At 325 °C rev-vdW-DF2 favours solid C after Ru(Me-amd)2(CO)2, by 1.00 eV an atom; and RuO2 after O3, by 0.78 eV an atom. The model keeps such atoms on top, for another dose to remove, so a real film may be less pure, or that solid. As the precursor lands, a ligand already lets go of much of its hold on the metal, so its binding includes that, and its first barriers aren't those of the whole molecule. Whether a search finds such a form is partly chance, and can make similar precursors' binding differ by over 2 eV. The precursor's carbon has no sink in the model's main runs, so any that stays shuts the face, and limits the growth by assumption. A lack of deposition by the precursor alone, or a window's upper end, is therefore no sign that it's stable. Up to 400 °C the film is etched as RuO4 in only some functionals (350 to 400 °C in RPBE), so that may be their error.", "rev-vdW-DF2": 200.0, "optB88-vdW": 200.0, "RPBE": 0.0}, {"member": "Ru(MeCp)2", "note": "With shared crowding, 0 K. The precursor's own deposition leaves 75 K of rev-vdW-DF2's window if its carbon can also become graphite with no barrier. At 350 °C rev-vdW-DF2 favours solid C after Ru(MeCp)2, by 0.68 eV an atom; and RuO2 after O3, by 0.77 eV an atom. The model keeps such atoms on top, for another dose to remove, so a real film may be less pure, or that solid. The precursor's carbon has no sink in the model's main runs, so any that stays shuts the face, and limits the growth by assumption. A lack of deposition by the precursor alone, or a window's upper end, is therefore no sign that it's stable. In the other limit, if its carbon can also become graphite with no barrier, which may be too easy, the precursor alone first goes on depositing at 375 °C in rev-vdW-DF2. Up to 400 °C the film is etched as RuO4 in only some functionals (350 to 400 °C in RPBE), so that may be their error.", "RPBE": 0.0}, {"member": "Ru(PF3)5", "note": "Up to 400 °C the film is etched as RuO4 in only some functionals (350 to 400 °C in RPBE), so that may be their error.", "rev-vdW-DF2": 0.0, "RPBE": 0.0}, {"member": "Ru(PhEt)(chd)", "note": "With shared crowding, 0 K. The precursor's own deposition leaves 0 K of rev-vdW-DF2's window if its carbon can also become graphite with no barrier. At 350 °C rev-vdW-DF2 favours solid C after Ru(PhEt)(chd), by 0.70 eV an atom; and RuO2 after O3, by 0.77 eV an atom. The model keeps such atoms on top, for another dose to remove, so a real film may be less pure, or that solid. The precursor's carbon has no sink in the model's main runs, so any that stays shuts the face, and limits the growth by assumption. A lack of deposition by the precursor alone, or a window's upper end, is therefore no sign that it's stable. In the other limit, if its carbon can also become graphite with no barrier, which may be too easy, the precursor alone first goes on depositing at 225 °C in rev-vdW-DF2. At 225 °C in rev-vdW-DF2 the cycles don't settle, but swing, and their mean is given. Such swings need the model's uniform layer, and may not be real. Up to 400 °C the film is etched as RuO4 in only some functionals (350 to 400 °C in RPBE), so that may be their error.", "r²SCAN+rVV10": 50.0, "RPBE": 0.0}, {"member": "Ru(acac)2(CO)2", "note": "With shared crowding, 0 K. At 250 °C rev-vdW-DF2 favours solid C after Ru(acac)2(CO)2, by 0.85 eV an atom; and RuO2 after O3, by 0.84 eV an atom. The model keeps such atoms on top, for another dose to remove, so a real film may be less pure, or that solid. The precursor's carbon has no sink in the model's main runs, so any that stays shuts the face, and limits the growth by assumption. A lack of deposition by the precursor alone, or a window's upper end, is therefore no sign that it's stable. Up to 400 °C the film is etched as RuO4 in only some functionals (350 to 400 °C in RPBE), so that may be their error.", "rev-vdW-DF2": 325.0, "r²SCAN+rVV10": 275.0, "optB88-vdW": 275.0, "RPBE": 0.0}, {"member": "Ru(acac)3", "note": "With shared crowding, 0 K. The precursor's own deposition leaves 25 K of rev-vdW-DF2's window if its carbon can also become graphite with no barrier. At 300 °C rev-vdW-DF2 favours solid C after Ru(acac)3, by 0.80 eV an atom; and RuO2 after O3, by 0.80 eV an atom. The model keeps such atoms on top, for another dose to remove, so a real film may be less pure, or that solid. The precursor's carbon has no sink in the model's main runs, so any that stays shuts the face, and limits the growth by assumption. A lack of deposition by the precursor alone, or a window's upper end, is therefore no sign that it's stable. Up to 400 °C the film is etched as RuO4 in only some functionals (350 to 400 °C in RPBE), so that may be their error.", "rev-vdW-DF2": 250.0, "r²SCAN+rVV10": 225.0, "optB88-vdW": 225.0, "RPBE": 0.0}, {"member": "Ru(chd)(CO)3", "note": "With shared crowding, 0 K. At 75 °C rev-vdW-DF2 favours solid RuO2 after O3, by 0.95 eV an atom. The model keeps such atoms on top, for another dose to remove, so a real film may be less pure, or that solid. The precursor's carbon has no sink in the model's main runs, so any that stays shuts the face, and limits the growth by assumption. A lack of deposition by the precursor alone, or a window's upper end, is therefore no sign that it's stable.", "RPBE": 0.0}, {"member": "Ru(cod)(CO)3", "note": "With shared crowding, 0 K. The precursor's own deposition leaves 0 K of rev-vdW-DF2's window if its carbon can also become graphite with no barrier. At 400 °C rev-vdW-DF2 favours solid C after Ru(cod)(CO)3, by 1.14 eV an atom; and RuO2 after O3, by 0.73 eV an atom. The model keeps such atoms on top, for another dose to remove, so a real film may be less pure, or that solid. The precursor's carbon has no sink in the model's main runs, so any that stays shuts the face, and limits the growth by assumption. A lack of deposition by the precursor alone, or a window's upper end, is therefore no sign that it's stable. In the other limit, if its carbon can also become graphite with no barrier, which may be too easy, the precursor alone first goes on depositing at 325 °C in rev-vdW-DF2. At 325 to 375 °C in rev-vdW-DF2; 325 °C in r²SCAN+rVV10; 350 to 400 °C in optB88-vdW; 375 to 400 °C in RPBE the cycles don't settle, but swing, and their mean is given. Such swings need the model's uniform layer, and may not be real. Up to 400 °C the film is etched as RuO4 in only some functionals (350 to 400 °C in RPBE), so that may be their error.", "RPBE": 0.0}, {"member": "Ru(cymene)(chd)", "note": "With shared crowding, 0 K. The precursor's own deposition leaves 0 K of rev-vdW-DF2's window if its carbon can also become graphite with no barrier. At 350 °C rev-vdW-DF2 favours solid C after Ru(cymene)(chd), by 0.65 eV an atom; and RuO2 after O3, by 0.77 eV an atom. The model keeps such atoms on top, for another dose to remove, so a real film may be less pure, or that solid. The precursor's carbon has no sink in the model's main runs, so any that stays shuts the face, and limits the growth by assumption. A lack of deposition by the precursor alone, or a window's upper end, is therefore no sign that it's stable. In the other limit, if its carbon can also become graphite with no barrier, which may be too easy, the precursor alone first goes on depositing at 250 °C in rev-vdW-DF2. Up to 400 °C the film is etched as RuO4 in only some functionals (350 to 400 °C in RPBE), so that may be their error.", "RPBE": 0.0}, {"member": "Ru(cymene)(tmm)", "note": "With shared crowding, 0 K. The precursor's own deposition leaves 0 K of rev-vdW-DF2's window if its carbon can also become graphite with no barrier. At 350 °C rev-vdW-DF2 favours solid C after Ru(cymene)(tmm), by 0.78 eV an atom; and RuO2 after O3, by 0.77 eV an atom. The model keeps such atoms on top, for another dose to remove, so a real film may be less pure, or that solid. The precursor's carbon has no sink in the model's main runs, so any that stays shuts the face, and limits the growth by assumption. A lack of deposition by the precursor alone, or a window's upper end, is therefore no sign that it's stable. In the other limit, if its carbon can also become graphite with no barrier, which may be too easy, the precursor alone first goes on depositing at 250 °C in rev-vdW-DF2. Up to 400 °C the film is etched as RuO4 in only some functionals (350 to 400 °C in RPBE), so that may be their error.", "RPBE": 0.0}, {"member": "Ru(dmbd)(CO)3", "note": "With shared crowding, 0 K. The precursor's own deposition leaves 25 K of rev-vdW-DF2's window if its carbon can also become graphite with no barrier. At 325 °C rev-vdW-DF2 favours solid C after Ru(dmbd)(CO)3, by 1.00 eV an atom; and RuO2 after O3, by 0.78 eV an atom. The model keeps such atoms on top, for another dose to remove, so a real film may be less pure, or that solid. The precursor's carbon has no sink in the model's main runs, so any that stays shuts the face, and limits the growth by assumption. A lack of deposition by the precursor alone, or a window's upper end, is therefore no sign that it's stable. In the other limit, if its carbon can also become graphite with no barrier, which may be too easy, the precursor alone first goes on depositing at 275 °C in rev-vdW-DF2. At 250 °C in rev-vdW-DF2 the cycles don't settle, but swing, and their mean is given. Such swings need the model's uniform layer, and may not be real.", "optB88-vdW": 200.0, "RPBE": 225.0}, {"member": "Ru(dmpd)2", "note": "With shared crowding, 0 K. The precursor's own deposition leaves 0 K of rev-vdW-DF2's window if its carbon can also become graphite with no barrier. At 350 °C rev-vdW-DF2 favours solid C after Ru(dmpd)2, by 0.81 eV an atom; and RuO2 after O3, by 0.77 eV an atom. The model keeps such atoms on top, for another dose to remove, so a real film may be less pure, or that solid. The precursor's carbon has no sink in the model's main runs, so any that stays shuts the face, and limits the growth by assumption. A lack of deposition by the precursor alone, or a window's upper end, is therefore no sign that it's stable. In the other limit, if its carbon can also become graphite with no barrier, which may be too easy, the precursor alone first goes on depositing at 200 °C in rev-vdW-DF2. Up to 400 °C the film is etched as RuO4 in only some functionals (350 to 400 °C in RPBE), so that may be their error.", "rev-vdW-DF2": 150.0, "RPBE": 0.0}, {"member": "Ru(hfac)2(CO)2", "note": "The precursor's carbon has no sink in the model's main runs, so any that stays shuts the face, and limits the growth by assumption. A lack of deposition by the precursor alone, or a window's upper end, is therefore no sign that it's stable. In the other limit, if its carbon can also become graphite with no barrier, which may be too easy, the precursor alone still stops up to 650 °C in rev-vdW-DF2. Other residues, or fragments that don't reach bare C, can still shut the face, so that is no sign of stability either. Up to 400 °C the film is etched as RuO4 in only some functionals (350 to 400 °C in RPBE), so that may be their error.", "rev-vdW-DF2": 0.0, "r²SCAN+rVV10": 0.0, "optB88-vdW": 0.0, "RPBE": 0.0}, {"member": "Ru(tmm)(CO)3", "note": "With shared crowding, 0 K. The precursor's own deposition leaves 200 K of rev-vdW-DF2's window if its carbon can also become graphite with no barrier. At 250 °C rev-vdW-DF2 favours solid C after Ru(tmm)(CO)3, by 1.01 eV an atom; and RuO2 after O3, by 0.84 eV an atom. The model keeps such atoms on top, for another dose to remove, so a real film may be less pure, or that solid. The precursor's carbon has no sink in the model's main runs, so any that stays shuts the face, and limits the growth by assumption. A lack of deposition by the precursor alone, or a window's upper end, is therefore no sign that it's stable. In the other limit, if its carbon can also become graphite with no barrier, which may be too easy, the precursor alone first goes on depositing at 300 °C in rev-vdW-DF2.", "rev-vdW-DF2": 300.0, "r²SCAN+rVV10": 275.0, "optB88-vdW": 275.0, "RPBE": 300.0}, {"member": "Ru3(CO)12", "note": "With shared crowding, 0 K. At 75 °C rev-vdW-DF2 favours solid RuO2 after O3, by 0.95 eV an atom. The model keeps such atoms on top, for another dose to remove, so a real film may be less pure, or that solid. The precursor's carbon has no sink in the model's main runs, so any that stays shuts the face, and limits the growth by assumption. A lack of deposition by the precursor alone, or a window's upper end, is therefore no sign that it's stable.", "rev-vdW-DF2": 50.0, "r²SCAN+rVV10": 50.0, "RPBE": 0.0}, {"member": "RuCp2", "note": "With shared crowding, 0 K. The precursor's own deposition leaves 50 K of rev-vdW-DF2's window if its carbon can also become graphite with no barrier. At 375 °C rev-vdW-DF2 favours solid C after RuCp2, by 0.77 eV an atom; and RuO2 after O3, by 0.75 eV an atom. The model keeps such atoms on top, for another dose to remove, so a real film may be less pure, or that solid. The precursor's carbon has no sink in the model's main runs, so any that stays shuts the face, and limits the growth by assumption. A lack of deposition by the precursor alone, or a window's upper end, is therefore no sign that it's stable. In the other limit, if its carbon can also become graphite with no barrier, which may be too easy, the precursor alone first goes on depositing at 375 °C in rev-vdW-DF2. At 225 °C in optB88-vdW the cycles don't settle, but swing, and their mean is given. Such swings need the model's uniform layer, and may not be real. Up to 400 °C the film is etched as RuO4 in only some functionals (350 to 400 °C in RPBE), so that may be their error.", "optB88-vdW": 50.0, "RPBE": 0.0}, {"member": "RuH2(PF3)4", "note": "Only thresholds tell the two apart, so it may still rise in step with the dose. Up to 400 °C the film is etched as RuO4 in only some functionals (350 to 400 °C in RPBE), so that may be their error.", "rev-vdW-DF2": 0.0, "r²SCAN+rVV10": 0.0, "optB88-vdW": 50.0, "RPBE": 0.0}, {"member": "[RuCl2(CO)3]2", "note": "The precursor's carbon has no sink in the model's main runs, so any that stays shuts the face, and limits the growth by assumption. A lack of deposition by the precursor alone, or a window's upper end, is therefore no sign that it's stable. In the other limit, if its carbon can also become graphite with no barrier, which may be too easy, the precursor alone first goes on depositing at 300 °C in rev-vdW-DF2. RuCl3 (which is assumed to be as volatile as RuI3) leaves as fast as its vapour pressure in the model allows at 425 to 475 °C in rev-vdW-DF2; 375 to 550 °C in r²SCAN+rVV10; 425 to 525 °C in optB88-vdW. That rate is an upper bound, and the pressure can be several powers of ten off, so any etching, onset or end of growth there is unsure. Up to 400 °C the film is etched as RuO4 in only some functionals (350 to 400 °C in RPBE), so that may be their error.", "rev-vdW-DF2": 0.0, "r²SCAN+rVV10": 0.0, "optB88-vdW": 0.0, "RPBE": 0.0}]}]}